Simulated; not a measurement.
{"series": "Thermal ALD on Ir(111) with O2 and then H2", "what_changes": "the metal's precursor", "about": "These values are gathered from the members' own records, and the series may have further members that aren't given here. A pair of members is compared in the methods that have both. The methods disagree on it if two put it in opposite orders, each by more than any stated margin, and it's otherwise too close to tell if one is within that margin. Signs are counted likewise. A percentage is null where the mean size is within the margin. Agreement between methods doesn't show that they're right.", "quantities": [{"quantity": "the lowest temperature at which the film grows, limited or not, in K", "methods_and_checks": ["Our own mean-field simulations of thermal ALD on one face of the film, every 25 °C from 50 to 650 °C, with rate constants from plane-wave DFT: rev-vdW-DF2's structures and vibrations, and each functional's single points. The model has only the film's own surface and buries free carbon only where a quantity says so, so it can miss the decomposition that ends a real window. It assumes that by-products never return, so that an uphill cycle can run, that a dose of Si or B limits itself, and that just one layer of a compound film can react in a cycle, and mixes freely. It also assumes that H and a co-reactant's own species don't crowd the precursor's, though in DFT's layers they do. Many windows rest on that, so a note gives rev-vdW-DF2's value with shared crowding where it differs. Each cycle has its own list of steps, whose choice can change a carbon-bearing precursor's growth hundreds of times, and decide whether there is any. A full layer can jam, since a step's products need their whole size in it, which can give a false lack of growth. Growth can be very sensitive to those sizes: making one residue 7% smaller cut one cycle's a hundredfold, and giving fragments that differ only in H their own sizes, in place of one, moved some onsets by over 200 K, in several functionals alike. Growth counts as the film's where it's near its composition, the precursor doesn't go on depositing with its residues, and no one foreign solid stays favoured, with over one atom a nm² of its foreign elements on the face, through all the doses (in unlimited growth, the precursor's) of the last cycle, or of most of the last ones where they swing. One usually is after some dose, so a real film may be impure. Growth doesn't count as self-limited where a longer dose of the precursor, or of a co-reactant with Al or Zn, was found to raise the deposit steeply, to several layers. All four functionals put every checked deposition from a halide, a carbonyl or RuO4 too far uphill, by about half of its enthalpy's mean size, so a lack of growth, or etching, may be false even where they agree. This model missed our pass mark against published processes (70% of each outcome right, and temperatures within 50 K, better than guessing their median and 75% in order). So did an earlier version, whose cases guided its changes. It ran at its own doses, on flat faces, and is fitted to no case, but wasn't built blind to any. Growth counted, self-limited or not, at any temperature that the paper tried, unless one foreign solid stayed favoured. The figures are rev-vdW-DF2's. Its new cases are too few for a pass. Of 6 processes that grew the metal, it grew it in 3, but all of those are just old cases with one more dose. In 6 that grew an oxide or a nitride, it grew no metal, but nothing else either. For 7 precursors, its temperatures of decomposition were a mean 219 K from the published ones (42% of the absolute temperature; +162 K with its sign), or 120 K (23%; +40 K) if their carbon can become graphite, against 85 K for guessing their median. Many of the published ones are only upper bounds, and one is disputed. On the old cases, which are no test of the changes, it grew the metal in 19 of the 24 that did (RPBE in 4, and rev-vdW-DF2 in 2 if every adsorbate crowds every other), and wrongly in 3 of the 11 that didn't. It was off by 78 K (16%; +58 K) in 18 lowest reported temperatures of growth, against 47 K for guessing, and by 267 K (50%; +255 K) in 8 of decomposition, or 126 K (24%; +37 K) with graphite, against 86 K. Temperatures outside 50 to 650 °C count as those ends, and without graphite 9 of the 15 precursors didn't decompose below 650 °C. Most of the processes that grew the metal burn the ligands of Ru, Rh or Ir, and none confirms the model's growth from a chloride, or of a silicide or an aluminide. The model also missed our pass mark on published processes for Co, Cu, Ni, Pt, W and four nitrides, with no silicide or aluminide among them. They were listed beforehand, but the model was then changed after runs on closely related cycles, and a few weren't calculated. In rev-vdW-DF2 it grew the metal in 13 of 15 that did (7 if every adsorbate crowds every other, and 4 in RPBE), though two of those were only a Cu precursor's own decomposition. The count stayed at 13 until more of nitrogen's steps were added, which made it 14, but that came after these results had been seen, so the gain is no test. It grew the metal in just 2 of 12 more that had been set aside as poorer tests. It grew a conducting nitride in 2 of 10 that did, and only from 450 °C. Of 28 that gave an oxide, another nitride or nothing, it wrongly grew the conductor in 11 (4 with that crowding), and nothing in 14. With O₂ or O₃ as the only co-reactant, all 12 processes of Co, Cu, Ni and W really gave oxides, but it gave the metal in 7. It was off by a mean 122 K (23% of the absolute temperature; +89 K with its sign) in 11 lowest reported temperatures of growth, most of all on the nitrides, against 79 K for guessing their median. In 11 temperatures of decomposition, many only bounds and none on Cu or Ni, it was off by 264 K (51%; +264 K), or 135 K (26%; +84 K) with graphite, against 66 K. Those figures count as 650 °C the 2 that didn't grow below that, and the 7 that didn't decompose (1 with graphite)."], "members": [{"member": "Ir(C2H4)2(acac)", "note": "None up to 923 K in RPBE. With shared crowding, 573 K. The model keeps such atoms on top, for another dose to remove, so a real film may be less pure, or that solid. The precursor's carbon has no sink in the model's main runs, so any that stays shuts the face, and limits the growth by assumption. A lack of deposition by the precursor alone, or a window's upper end, is therefore no sign that it's stable. In the other limit, if its carbon can also become graphite with no barrier, which may be too easy, the precursor alone first goes on depositing at 150 °C in rev-vdW-DF2. IrO2 or IrO3 leaves as fast as its vapour pressure in the model allows at 325 to 650 °C in rev-vdW-DF2; 500 to 650 °C in r²SCAN+rVV10; 325 to 650 °C in optB88-vdW. That rate is an upper bound, and the pressure can be several powers of ten off, so any etching, onset or end of growth there is unsure. Up to 400 °C the film is etched as IrO3 in only some functionals (400 °C in rev-vdW-DF2; 50 to 400 °C in RPBE), so that may be their error. At 50 °C that gas's vapour pressure is about 1e-21 Pa in rev-vdW-DF2, 1e-30 Pa in r²SCAN+rVV10, 1e-22 Pa in optB88-vdW and 1e2 Pa in RPBE.", "optB88-vdW": 448.0}, {"member": "Ir(C2H4)2Cp", "note": "None up to 923 K in RPBE. The model keeps such atoms on top, for another dose to remove, so a real film may be less pure, or that solid. The precursor's carbon has no sink in the model's main runs, so any that stays shuts the face, and limits the growth by assumption. A lack of deposition by the precursor alone, or a window's upper end, is therefore no sign that it's stable. In the other limit, if its carbon can also become graphite with no barrier, which may be too easy, the precursor alone first goes on depositing at 400 °C in rev-vdW-DF2. IrO2 or IrO3 leaves as fast as its vapour pressure in the model allows at 325 to 650 °C in rev-vdW-DF2; 500 to 650 °C in r²SCAN+rVV10; 325 to 650 °C in optB88-vdW. That rate is an upper bound, and the pressure can be several powers of ten off, so any etching, onset or end of growth there is unsure. Up to 400 °C the film is etched as IrO3 in only some functionals (400 °C in rev-vdW-DF2; 50 to 400 °C in RPBE), so that may be their error. At 50 °C that gas's vapour pressure is about 1e-21 Pa in rev-vdW-DF2, 1e-30 Pa in r²SCAN+rVV10, 1e-22 Pa in optB88-vdW and 1e2 Pa in RPBE.", "rev-vdW-DF2": 473.0, "r²SCAN+rVV10": 423.0, "optB88-vdW": 448.0}, {"member": "Ir(CH2CHCH2)(CO)3", "note": "None up to 923 K in RPBE. Perhaps lower in optB88-vdW. How much of it would form wasn't calculated. The model keeps such atoms on top, for another dose to remove, so a real film may be less pure, or that solid. At 125 °C in optB88-vdW the deposit rises in step with the precursor's dose, though the precursor alone deposits almost nothing. That run has only the shared steps, and may crowd the precursor's own O, N or Si differently, so either result may be false. The precursor's carbon has no sink in the model's main runs, so any that stays shuts the face, and limits the growth by assumption. A lack of deposition by the precursor alone, or a window's upper end, is therefore no sign that it's stable. In the other limit, if its carbon can also become graphite with no barrier, which may be too easy, the precursor alone first goes on depositing at 75 °C in rev-vdW-DF2. IrO2 or IrO3 leaves as fast as its vapour pressure in the model allows at 325 to 650 °C in rev-vdW-DF2; 500 to 650 °C in r²SCAN+rVV10; 325 to 650 °C in optB88-vdW. That rate is an upper bound, and the pressure can be several powers of ten off, so any etching, onset or end of growth there is unsure. Only thresholds tell the two apart, so it may still rise in step with the dose. Up to 400 °C the film is etched as IrO3 in only some functionals (50 to 400 °C in RPBE), so that may be their error. At 50 °C that gas's vapour pressure is about 1e-21 Pa in rev-vdW-DF2, 1e-30 Pa in r²SCAN+rVV10, 1e-22 Pa in optB88-vdW and 1e2 Pa in RPBE.", "rev-vdW-DF2": 348.0, "r²SCAN+rVV10": 348.0}, {"member": "Ir(CH2CHCH2)3", "note": "None up to 923 K in RPBE. With shared crowding, 448 K. How much of it would form wasn't calculated. The model keeps such atoms on top, for another dose to remove, so a real film may be less pure, or that solid. As the precursor lands, a ligand already lets go of much of its hold on the metal, so its binding includes that, and its first barriers aren't those of the whole molecule. Whether a search finds such a form is partly chance, and can make similar precursors' binding differ by over 2 eV. The precursor's carbon has no sink in the model's main runs, so any that stays shuts the face, and limits the growth by assumption. A lack of deposition by the precursor alone, or a window's upper end, is therefore no sign that it's stable. In the other limit, if its carbon can also become graphite with no barrier, which may be too easy, the precursor alone first goes on depositing at 200 °C in rev-vdW-DF2. IrO2 or IrO3 leaves as fast as its vapour pressure in the model allows at 325 to 650 °C in rev-vdW-DF2; 500 to 650 °C in r²SCAN+rVV10; 325 to 650 °C in optB88-vdW. That rate is an upper bound, and the pressure can be several powers of ten off, so any etching, onset or end of growth there is unsure. At 50 °C in rev-vdW-DF2 the cycles don't settle, but swing, and their mean is given. Such swings need the model's uniform layer, and may not be real. Up to 400 °C the film is etched as IrO3 in only some functionals (375 to 400 °C in rev-vdW-DF2; 400 °C in optB88-vdW; 50 to 400 °C in RPBE), so that may be their error. At 50 °C that gas's vapour pressure is about 1e-21 Pa in rev-vdW-DF2, 1e-30 Pa in r²SCAN+rVV10, 1e-22 Pa in optB88-vdW and 1e2 Pa in RPBE.", "rev-vdW-DF2": 373.0, "r²SCAN+rVV10": 348.0, "optB88-vdW": 423.0}, {"member": "Ir(CH2CHCHCH2)Cp", "note": "None up to 923 K in RPBE. With shared crowding, none. The cycles already deposit from 373 K in rev-vdW-DF2 (solid C) and 373 K in optB88-vdW (solid C), and only the favouring of that solid keeps this from counting. How much of it would form wasn't calculated. At 300 °C rev-vdW-DF2 favours solid C after Ir(CH2CHCHCH2)Cp, by 0.95 eV an atom; and IrO2 after O2, by 0.42 eV an atom. The model keeps such atoms on top, for another dose to remove, so a real film may be less pure, or that solid. The precursor's carbon has no sink in the model's main runs, so any that stays shuts the face, and limits the growth by assumption. A lack of deposition by the precursor alone, or a window's upper end, is therefore no sign that it's stable. In the other limit, if its carbon can also become graphite with no barrier, which may be too easy, the precursor alone first goes on depositing at 475 °C in rev-vdW-DF2. IrO2 or IrO3 leaves as fast as its vapour pressure in the model allows at 325 to 650 °C in rev-vdW-DF2; 500 to 650 °C in r²SCAN+rVV10; 325 to 650 °C in optB88-vdW. That rate is an upper bound, and the pressure can be several powers of ten off, so any etching, onset or end of growth there is unsure. Up to 400 °C the film is etched as IrO3 in only some functionals (400 °C in rev-vdW-DF2; 400 °C in optB88-vdW; 50 to 400 °C in RPBE), so that may be their error. At 50 °C that gas's vapour pressure is about 1e-21 Pa in rev-vdW-DF2, 1e-30 Pa in r²SCAN+rVV10, 1e-22 Pa in optB88-vdW and 1e2 Pa in RPBE.", "rev-vdW-DF2": 498.0, "optB88-vdW": 523.0}, {"member": "Ir(EtCp)(CO)2", "note": "None up to 923 K in optB88-vdW and RPBE. With shared crowding, none. The cycles already deposit from 473 K in rev-vdW-DF2 (solid C) and 423 K in optB88-vdW (solid C), and only the favouring of that solid keeps this from counting. How much of it would form wasn't calculated. At 350 °C rev-vdW-DF2 favours solid C after Ir(EtCp)(CO)2, by 1.00 eV an atom; and IrO2 after O2, by 0.38 eV an atom. The model keeps such atoms on top, for another dose to remove, so a real film may be less pure, or that solid. At 600 °C in r²SCAN+rVV10 the deposit rises in step with the precursor's dose, though the precursor alone deposits almost nothing. That run has only the shared steps, and may crowd the precursor's own O, N or Si differently, so either result may be false. As the precursor lands, a ligand already lets go of much of its hold on the metal, so its binding includes that, and its first barriers aren't those of the whole molecule. Whether a search finds such a form is partly chance, and can make similar precursors' binding differ by over 2 eV. The precursor's carbon has no sink in the model's main runs, so any that stays shuts the face, and limits the growth by assumption. A lack of deposition by the precursor alone, or a window's upper end, is therefore no sign that it's stable. IrO2 or IrO3 leaves as fast as its vapour pressure in the model allows at 325 to 650 °C in rev-vdW-DF2; 500 to 650 °C in r²SCAN+rVV10; 350 to 650 °C in optB88-vdW. That rate is an upper bound, and the pressure can be several powers of ten off, so any etching, onset or end of growth there is unsure. At 300 °C in r²SCAN+rVV10 the cycles don't settle, but swing, and their mean is given. Such swings need the model's uniform layer, and may not be real. Up to 400 °C the film is etched as IrO3 in only some functionals (50 to 400 °C in RPBE), so that may be their error. At 50 °C that gas's vapour pressure is about 1e-21 Pa in rev-vdW-DF2, 1e-30 Pa in r²SCAN+rVV10, 1e-22 Pa in optB88-vdW and 1e2 Pa in RPBE.", "rev-vdW-DF2": 573.0, "r²SCAN+rVV10": 573.0}, {"member": "Ir(EtCp)(chd)", "note": "None up to 923 K in RPBE. With shared crowding, none. The cycles already deposit from 523 K in rev-vdW-DF2 (solid C) and 498 K in optB88-vdW (solid C), and only the favouring of that solid keeps this from counting. How much of it would form wasn't calculated. At 325 °C rev-vdW-DF2 favours solid C after Ir(EtCp)(chd), by 0.67 eV an atom; and IrO2 after O2, by 0.40 eV an atom. The model keeps such atoms on top, for another dose to remove, so a real film may be less pure, or that solid. The precursor's carbon has no sink in the model's main runs, so any that stays shuts the face, and limits the growth by assumption. A lack of deposition by the precursor alone, or a window's upper end, is therefore no sign that it's stable. In the other limit, if its carbon can also become graphite with no barrier, which may be too easy, the precursor alone first goes on depositing at 350 °C in rev-vdW-DF2. IrO2 or IrO3 leaves as fast as its vapour pressure in the model allows at 325 to 650 °C in rev-vdW-DF2; 500 to 650 °C in r²SCAN+rVV10; 325 to 650 °C in optB88-vdW. That rate is an upper bound, and the pressure can be several powers of ten off, so any etching, onset or end of growth there is unsure. Up to 400 °C the film is etched as IrO3 in only some functionals (375 to 400 °C in rev-vdW-DF2; 400 °C in optB88-vdW; 50 to 400 °C in RPBE), so that may be their error. At 50 °C that gas's vapour pressure is about 1e-21 Pa in rev-vdW-DF2, 1e-30 Pa in r²SCAN+rVV10, 1e-22 Pa in optB88-vdW and 1e2 Pa in RPBE.", "rev-vdW-DF2": 548.0, "r²SCAN+rVV10": 498.0, "optB88-vdW": 573.0}, {"member": "Ir(EtCp)(cod)", "note": "None up to 923 K in RPBE. With shared crowding, none. The cycles already deposit from 548 K in optB88-vdW (solid C), and only the favouring of that solid keeps this from counting. How much of it would form wasn't calculated. At 325 °C rev-vdW-DF2 favours solid C after Ir(EtCp)(cod), by 0.68 eV an atom; and IrO2 after O2, by 0.39 eV an atom. The model keeps such atoms on top, for another dose to remove, so a real film may be less pure, or that solid. The precursor's carbon has no sink in the model's main runs, so any that stays shuts the face, and limits the growth by assumption. A lack of deposition by the precursor alone, or a window's upper end, is therefore no sign that it's stable. In the other limit, if its carbon can also become graphite with no barrier, which may be too easy, the precursor alone first goes on depositing at 350 °C in rev-vdW-DF2. IrO2 or IrO3 leaves as fast as its vapour pressure in the model allows at 325 to 650 °C in rev-vdW-DF2; 500 to 650 °C in r²SCAN+rVV10; 350 to 650 °C in optB88-vdW. That rate is an upper bound, and the pressure can be several powers of ten off, so any etching, onset or end of growth there is unsure. Such swings need the model's uniform layer, and may not be real. Up to 400 °C the film is etched as IrO3 in only some functionals (375 to 400 °C in rev-vdW-DF2; 400 °C in optB88-vdW; 50 to 400 °C in RPBE), so that may be their error. At 50 °C that gas's vapour pressure is about 1e-21 Pa in rev-vdW-DF2, 1e-30 Pa in r²SCAN+rVV10, 1e-22 Pa in optB88-vdW and 1e2 Pa in RPBE.", "rev-vdW-DF2": 573.0, "r²SCAN+rVV10": 598.0, "optB88-vdW": 573.0}, {"member": "Ir(Me-amd)(CO)2", "note": "None up to 923 K in RPBE. With shared crowding, none. How much of it would form wasn't calculated. The model keeps such atoms on top, for another dose to remove, so a real film may be less pure, or that solid. The precursor's carbon has no sink in the model's main runs, so any that stays shuts the face, and limits the growth by assumption. A lack of deposition by the precursor alone, or a window's upper end, is therefore no sign that it's stable. IrO2 or IrO3 leaves as fast as its vapour pressure in the model allows at 325 to 650 °C in rev-vdW-DF2; 500 to 650 °C in r²SCAN+rVV10; 325 to 650 °C in optB88-vdW. That rate is an upper bound, and the pressure can be several powers of ten off, so any etching, onset or end of growth there is unsure. At 125 °C in r²SCAN+rVV10 the cycles don't settle, but swing, and their mean is given. Such swings need the model's uniform layer, and may not be real. Up to 400 °C the film is etched as IrO3 in only some functionals (50 to 400 °C in RPBE), so that may be their error. At 50 °C that gas's vapour pressure is about 1e-21 Pa in rev-vdW-DF2, 1e-30 Pa in r²SCAN+rVV10, 1e-22 Pa in optB88-vdW and 1e2 Pa in RPBE.", "rev-vdW-DF2": 423.0, "optB88-vdW": 373.0}, {"member": "Ir(MeCp)(chd)", "note": "None up to 923 K in RPBE. With shared crowding, 473 K. The cycles already deposit from 348 K in optB88-vdW (solid C), and only the favouring of that solid keeps this from counting. How much of it would form wasn't calculated. The model keeps such atoms on top, for another dose to remove, so a real film may be less pure, or that solid. The precursor's carbon has no sink in the model's main runs, so any that stays shuts the face, and limits the growth by assumption. A lack of deposition by the precursor alone, or a window's upper end, is therefore no sign that it's stable. In the other limit, if its carbon can also become graphite with no barrier, which may be too easy, the precursor alone first goes on depositing at 425 °C in rev-vdW-DF2. IrO2 or IrO3 leaves as fast as its vapour pressure in the model allows at 325 to 650 °C in rev-vdW-DF2; 500 to 650 °C in r²SCAN+rVV10; 325 to 650 °C in optB88-vdW. That rate is an upper bound, and the pressure can be several powers of ten off, so any etching, onset or end of growth there is unsure. Up to 400 °C the film is etched as IrO3 in only some functionals (375 to 400 °C in rev-vdW-DF2; 50 to 400 °C in RPBE), so that may be their error. At 50 °C that gas's vapour pressure is about 1e-21 Pa in rev-vdW-DF2, 1e-30 Pa in r²SCAN+rVV10, 1e-22 Pa in optB88-vdW and 1e2 Pa in RPBE.", "optB88-vdW": 373.0}, {"member": "Ir(MeCp)(cod)", "note": "None up to 923 K in RPBE. With shared crowding, none. At 325 °C rev-vdW-DF2 favours solid C after Ir(MeCp)(cod), by 0.84 eV an atom; and IrO2 after O2, by 0.40 eV an atom. The model keeps such atoms on top, for another dose to remove, so a real film may be less pure, or that solid. The precursor's carbon has no sink in the model's main runs, so any that stays shuts the face, and limits the growth by assumption. A lack of deposition by the precursor alone, or a window's upper end, is therefore no sign that it's stable. In the other limit, if its carbon can also become graphite with no barrier, which may be too easy, the precursor alone first goes on depositing at 400 °C in rev-vdW-DF2. IrO2 or IrO3 leaves as fast as its vapour pressure in the model allows at 325 to 650 °C in rev-vdW-DF2; 500 to 650 °C in r²SCAN+rVV10; 325 to 650 °C in optB88-vdW. That rate is an upper bound, and the pressure can be several powers of ten off, so any etching, onset or end of growth there is unsure. Up to 400 °C the film is etched as IrO3 in only some functionals (375 to 400 °C in rev-vdW-DF2; 400 °C in optB88-vdW; 50 to 400 °C in RPBE), so that may be their error. At 50 °C that gas's vapour pressure is about 1e-21 Pa in rev-vdW-DF2, 1e-30 Pa in r²SCAN+rVV10, 1e-22 Pa in optB88-vdW and 1e2 Pa in RPBE.", "rev-vdW-DF2": 548.0, "r²SCAN+rVV10": 548.0, "optB88-vdW": 548.0}, {"member": "Ir(acac)(CO)2", "note": "None up to 923 K in RPBE. With shared crowding, none. The model keeps such atoms on top, for another dose to remove, so a real film may be less pure, or that solid. The precursor's carbon has no sink in the model's main runs, so any that stays shuts the face, and limits the growth by assumption. A lack of deposition by the precursor alone, or a window's upper end, is therefore no sign that it's stable. IrO2 or IrO3 leaves as fast as its vapour pressure in the model allows at 325 to 650 °C in rev-vdW-DF2; 500 to 650 °C in r²SCAN+rVV10; 325 to 650 °C in optB88-vdW. That rate is an upper bound, and the pressure can be several powers of ten off, so any etching, onset or end of growth there is unsure. Up to 400 °C the film is etched as IrO3 in only some functionals (50 to 400 °C in RPBE), so that may be their error. At 50 °C that gas's vapour pressure is about 1e-21 Pa in rev-vdW-DF2, 1e-30 Pa in r²SCAN+rVV10, 1e-22 Pa in optB88-vdW and 1e2 Pa in RPBE.", "optB88-vdW": 448.0}, {"member": "Ir(acac)3", "note": "None up to 923 K in RPBE. With shared crowding, 498 K. The model keeps such atoms on top, for another dose to remove, so a real film may be less pure, or that solid. The precursor's carbon has no sink in the model's main runs, so any that stays shuts the face, and limits the growth by assumption. A lack of deposition by the precursor alone, or a window's upper end, is therefore no sign that it's stable. IrO2 or IrO3 leaves as fast as its vapour pressure in the model allows at 325 to 650 °C in rev-vdW-DF2; 500 to 650 °C in r²SCAN+rVV10; 325 to 650 °C in optB88-vdW. That rate is an upper bound, and the pressure can be several powers of ten off, so any etching, onset or end of growth there is unsure. Up to 400 °C the film is etched as IrO3 in only some functionals (375 to 400 °C in rev-vdW-DF2; 400 °C in optB88-vdW; 50 to 400 °C in RPBE), so that may be their error. At 50 °C that gas's vapour pressure is about 1e-21 Pa in rev-vdW-DF2, 1e-30 Pa in r²SCAN+rVV10, 1e-22 Pa in optB88-vdW and 1e2 Pa in RPBE.", "rev-vdW-DF2": 423.0, "optB88-vdW": 448.0}, {"member": "Ir(cod)Cp", "note": "None up to 923 K in RPBE. With shared crowding, none. At 325 °C rev-vdW-DF2 favours solid C after Ir(cod)Cp, by 0.87 eV an atom; and IrO2 after O2, by 0.39 eV an atom. The model keeps such atoms on top, for another dose to remove, so a real film may be less pure, or that solid. The precursor's carbon has no sink in the model's main runs, so any that stays shuts the face, and limits the growth by assumption. A lack of deposition by the precursor alone, or a window's upper end, is therefore no sign that it's stable. In the other limit, if its carbon can also become graphite with no barrier, which may be too easy, the precursor alone first goes on depositing at 450 °C in rev-vdW-DF2. IrO2 or IrO3 leaves as fast as its vapour pressure in the model allows at 325 to 650 °C in rev-vdW-DF2; 500 to 650 °C in r²SCAN+rVV10; 325 to 650 °C in optB88-vdW. That rate is an upper bound, and the pressure can be several powers of ten off, so any etching, onset or end of growth there is unsure. Up to 400 °C the film is etched as IrO3 in only some functionals (375 to 400 °C in rev-vdW-DF2; 400 °C in optB88-vdW; 50 to 400 °C in RPBE), so that may be their error. At 50 °C that gas's vapour pressure is about 1e-21 Pa in rev-vdW-DF2, 1e-30 Pa in r²SCAN+rVV10, 1e-22 Pa in optB88-vdW and 1e2 Pa in RPBE.", "rev-vdW-DF2": 573.0, "r²SCAN+rVV10": 573.0, "optB88-vdW": 548.0}, {"member": "Ir(hfac)(CO)2", "note": "None up to 923 K in RPBE. With shared crowding, 473 K. The model keeps such atoms on top, for another dose to remove, so a real film may be less pure, or that solid. The precursor's carbon has no sink in the model's main runs, so any that stays shuts the face, and limits the growth by assumption. A lack of deposition by the precursor alone, or a window's upper end, is therefore no sign that it's stable. In the other limit, if its carbon can also become graphite with no barrier, which may be too easy, the precursor alone still stops up to 650 °C in rev-vdW-DF2. Other residues, or fragments that don't reach bare C, can still shut the face, so that is no sign of stability either. IrO2 or IrO3 leaves as fast as its vapour pressure in the model allows at 325 to 650 °C in rev-vdW-DF2; 500 to 650 °C in r²SCAN+rVV10; 325 to 650 °C in optB88-vdW. That rate is an upper bound, and the pressure can be several powers of ten off, so any etching, onset or end of growth there is unsure. Up to 400 °C the film is etched as IrO3 in only some functionals (400 °C in rev-vdW-DF2; 50 to 400 °C in RPBE), so that may be their error. At 50 °C that gas's vapour pressure is about 1e-21 Pa in rev-vdW-DF2, 1e-30 Pa in r²SCAN+rVV10, 1e-22 Pa in optB88-vdW and 1e2 Pa in RPBE.", "rev-vdW-DF2": 423.0, "r²SCAN+rVV10": 448.0, "optB88-vdW": 423.0}, {"member": "IrCl(CO)3", "note": "None up to 923 K in RPBE. The model keeps such atoms on top, for another dose to remove, so a real film may be less pure, or that solid. The precursor's carbon has no sink in the model's main runs, so any that stays shuts the face, and limits the growth by assumption. A lack of deposition by the precursor alone, or a window's upper end, is therefore no sign that it's stable. In the other limit, if its carbon can also become graphite with no barrier, which may be too easy, the precursor alone first goes on depositing at 200 °C in rev-vdW-DF2. IrCl3 (which is assumed to be as volatile as IrI3) or IrO2 or IrO3 leaves as fast as its vapour pressure in the model allows at 325 to 650 °C in rev-vdW-DF2; 500 to 650 °C in r²SCAN+rVV10; 325 to 650 °C in optB88-vdW. That rate is an upper bound, and the pressure can be several powers of ten off, so any etching, onset or end of growth there is unsure.", "rev-vdW-DF2": 373.0, "r²SCAN+rVV10": 373.0, "optB88-vdW": 373.0}, {"member": "IrCl3", "note": "None up to 923 K in RPBE. At 125 °C rev-vdW-DF2 favours solid IrO2 after O2, by 0.38 eV an atom. The model keeps such atoms on top, for another dose to remove, so a real film may be less pure, or that solid. IrO2 or IrO3 leaves as fast as its vapour pressure in the model allows at 325 to 650 °C in rev-vdW-DF2; 500 to 650 °C in r²SCAN+rVV10; 325 to 650 °C in optB88-vdW. That rate is an upper bound, and the pressure can be several powers of ten off, so any etching, onset or end of growth there is unsure. In rev-vdW-DF2, if it is as volatile as IrI3, IrCl3's dose is over 10,000 times its vapour pressure at 50 to 600 °C, so it would probably just condense there. The model doesn't let it, so any growth there may be false.", "rev-vdW-DF2": 373.0, "r²SCAN+rVV10": 373.0, "optB88-vdW": 498.0}, {"member": "IrCp(CO)2", "note": "None up to 923 K in RPBE. With shared crowding, none. The cycles already deposit from 423 K in rev-vdW-DF2 (solid C), and only the favouring of that solid keeps this from counting. How much of it would form wasn't calculated. The model keeps such atoms on top, for another dose to remove, so a real film may be less pure, or that solid. As the precursor lands, a ligand already lets go of much of its hold on the metal, so its binding includes that, and its first barriers aren't those of the whole molecule. Whether a search finds such a form is partly chance, and can make similar precursors' binding differ by over 2 eV. The precursor's carbon has no sink in the model's main runs, so any that stays shuts the face, and limits the growth by assumption. A lack of deposition by the precursor alone, or a window's upper end, is therefore no sign that it's stable. In the other limit, if its carbon can also become graphite with no barrier, which may be too easy, the precursor alone first goes on depositing at 450 °C in rev-vdW-DF2. IrO2 or IrO3 leaves as fast as its vapour pressure in the model allows at 325 to 650 °C in rev-vdW-DF2; 500 to 650 °C in r²SCAN+rVV10; 325 to 650 °C in optB88-vdW. That rate is an upper bound, and the pressure can be several powers of ten off, so any etching, onset or end of growth there is unsure. Up to 400 °C the film is etched as IrO3 in only some functionals (400 °C in rev-vdW-DF2; 50 to 400 °C in RPBE), so that may be their error. At 50 °C that gas's vapour pressure is about 1e-21 Pa in rev-vdW-DF2, 1e-30 Pa in r²SCAN+rVV10, 1e-22 Pa in optB88-vdW and 1e2 Pa in RPBE.", "rev-vdW-DF2": 448.0, "r²SCAN+rVV10": 423.0, "optB88-vdW": 448.0}, {"member": "IrH(CO)4", "note": "Perhaps lower in rev-vdW-DF2, r²SCAN+rVV10 and optB88-vdW. At 75 °C rev-vdW-DF2 favours solid IrO2 after O2, by 0.43 eV an atom. The model keeps such atoms on top, for another dose to remove, so a real film may be less pure, or that solid. The precursor's carbon has no sink in the model's main runs, so any that stays shuts the face, and limits the growth by assumption. A lack of deposition by the precursor alone, or a window's upper end, is therefore no sign that it's stable. In the other limit, if its carbon can also become graphite with no barrier, which may be too easy, the precursor alone first goes on depositing at 75 °C in rev-vdW-DF2. IrO2 or IrO3 leaves as fast as its vapour pressure in the model allows at 325 to 650 °C in rev-vdW-DF2; 500 to 650 °C in r²SCAN+rVV10; 325 to 650 °C in optB88-vdW. That rate is an upper bound, and the pressure can be several powers of ten off, so any etching, onset or end of growth there is unsure. At 50 °C that gas's vapour pressure is about 1e-21 Pa in rev-vdW-DF2, 1e-30 Pa in r²SCAN+rVV10, 1e-22 Pa in optB88-vdW and 1e2 Pa in RPBE.", "RPBE": 473.0}, {"member": "IrH(PF3)4", "note": "None up to 923 K in RPBE. Perhaps lower in rev-vdW-DF2, r²SCAN+rVV10 and optB88-vdW. With shared crowding, 423 K. At 125 °C rev-vdW-DF2 favours solid IrO2 after O2, by 0.45 eV an atom. The model keeps such atoms on top, for another dose to remove, so a real film may be less pure, or that solid. IrO2 or IrO3 leaves as fast as its vapour pressure in the model allows at 325 to 650 °C in rev-vdW-DF2; 500 to 650 °C in r²SCAN+rVV10; 325 to 650 °C in optB88-vdW. That rate is an upper bound, and the pressure can be several powers of ten off, so any etching, onset or end of growth there is unsure. Only thresholds tell the two apart, so it may still rise in step with the dose. Up to 400 °C the film is etched as IrO3 in only some functionals (350 to 400 °C in rev-vdW-DF2; 375 to 400 °C in optB88-vdW; 50 to 400 °C in RPBE), so that may be their error. At 50 °C that gas's vapour pressure is about 1e-21 Pa in rev-vdW-DF2, 1e-30 Pa in r²SCAN+rVV10, 1e-22 Pa in optB88-vdW and 1e2 Pa in RPBE."}]}, {"quantity": "the lowest temperature at which the precursor by itself goes on depositing its metal, or a carbide, nitride, oxide or phosphide of it, in K", "methods_and_checks": ["Our own mean-field simulations of thermal ALD on one face of the film, every 25 °C from 50 to 650 °C, with rate constants from plane-wave DFT: rev-vdW-DF2's structures and vibrations, and each functional's single points. The model has only the film's own surface and buries free carbon only where a quantity says so, so it can miss the decomposition that ends a real window. It assumes that by-products never return, so that an uphill cycle can run, that a dose of Si or B limits itself, and that just one layer of a compound film can react in a cycle, and mixes freely. It also assumes that H and a co-reactant's own species don't crowd the precursor's, though in DFT's layers they do. Many windows rest on that, so a note gives rev-vdW-DF2's value with shared crowding where it differs. Each cycle has its own list of steps, whose choice can change a carbon-bearing precursor's growth hundreds of times, and decide whether there is any. A full layer can jam, since a step's products need their whole size in it, which can give a false lack of growth. Growth can be very sensitive to those sizes: making one residue 7% smaller cut one cycle's a hundredfold, and giving fragments that differ only in H their own sizes, in place of one, moved some onsets by over 200 K, in several functionals alike. Growth counts as the film's where it's near its composition, the precursor doesn't go on depositing with its residues, and no one foreign solid stays favoured, with over one atom a nm² of its foreign elements on the face, through all the doses (in unlimited growth, the precursor's) of the last cycle, or of most of the last ones where they swing. One usually is after some dose, so a real film may be impure. Growth doesn't count as self-limited where a longer dose of the precursor, or of a co-reactant with Al or Zn, was found to raise the deposit steeply, to several layers. All four functionals put every checked deposition from a halide, a carbonyl or RuO4 too far uphill, by about half of its enthalpy's mean size, so a lack of growth, or etching, may be false even where they agree. This model missed our pass mark against published processes (70% of each outcome right, and temperatures within 50 K, better than guessing their median and 75% in order). So did an earlier version, whose cases guided its changes. It ran at its own doses, on flat faces, and is fitted to no case, but wasn't built blind to any. Growth counted, self-limited or not, at any temperature that the paper tried, unless one foreign solid stayed favoured. The figures are rev-vdW-DF2's. Its new cases are too few for a pass. Of 6 processes that grew the metal, it grew it in 3, but all of those are just old cases with one more dose. In 6 that grew an oxide or a nitride, it grew no metal, but nothing else either. For 7 precursors, its temperatures of decomposition were a mean 219 K from the published ones (42% of the absolute temperature; +162 K with its sign), or 120 K (23%; +40 K) if their carbon can become graphite, against 85 K for guessing their median. Many of the published ones are only upper bounds, and one is disputed. On the old cases, which are no test of the changes, it grew the metal in 19 of the 24 that did (RPBE in 4, and rev-vdW-DF2 in 2 if every adsorbate crowds every other), and wrongly in 3 of the 11 that didn't. It was off by 78 K (16%; +58 K) in 18 lowest reported temperatures of growth, against 47 K for guessing, and by 267 K (50%; +255 K) in 8 of decomposition, or 126 K (24%; +37 K) with graphite, against 86 K. Temperatures outside 50 to 650 °C count as those ends, and without graphite 9 of the 15 precursors didn't decompose below 650 °C. Most of the processes that grew the metal burn the ligands of Ru, Rh or Ir, and none confirms the model's growth from a chloride, or of a silicide or an aluminide. The model also missed our pass mark on published processes for Co, Cu, Ni, Pt, W and four nitrides, with no silicide or aluminide among them. They were listed beforehand, but the model was then changed after runs on closely related cycles, and a few weren't calculated. In rev-vdW-DF2 it grew the metal in 13 of 15 that did (7 if every adsorbate crowds every other, and 4 in RPBE), though two of those were only a Cu precursor's own decomposition. The count stayed at 13 until more of nitrogen's steps were added, which made it 14, but that came after these results had been seen, so the gain is no test. It grew the metal in just 2 of 12 more that had been set aside as poorer tests. It grew a conducting nitride in 2 of 10 that did, and only from 450 °C. Of 28 that gave an oxide, another nitride or nothing, it wrongly grew the conductor in 11 (4 with that crowding), and nothing in 14. With O₂ or O₃ as the only co-reactant, all 12 processes of Co, Cu, Ni and W really gave oxides, but it gave the metal in 7. It was off by a mean 122 K (23% of the absolute temperature; +89 K with its sign) in 11 lowest reported temperatures of growth, most of all on the nitrides, against 79 K for guessing their median. In 11 temperatures of decomposition, many only bounds and none on Cu or Ni, it was off by 264 K (51%; +264 K), or 135 K (26%; +84 K) with graphite, against 66 K. Those figures count as 650 °C the 2 that didn't grow below that, and the 7 that didn't decompose (1 with graphite)."], "members": [{"member": "Ir(C2H4)2(acac)", "note": "No temperature can be given in RPBE. The precursor's carbon has no sink in the model's main runs, so any that stays shuts the face, and limits the growth by assumption. A lack of deposition by the precursor alone, or a window's upper end, is therefore no sign that it's stable. In the other limit, if its carbon can also become graphite with no barrier, which may be too easy, the precursor alone first goes on depositing at 150 °C in rev-vdW-DF2.", "rev-vdW-DF2": 623.0, "r²SCAN+rVV10": 648.0, "optB88-vdW": 598.0}, {"member": "Ir(C2H4)2Cp", "note": "No temperature can be given in rev-vdW-DF2, r²SCAN+rVV10, optB88-vdW and RPBE. The precursor's carbon has no sink in the model's main runs, so any that stays shuts the face, and limits the growth by assumption. A lack of deposition by the precursor alone, or a window's upper end, is therefore no sign that it's stable. In the other limit, if its carbon can also become graphite with no barrier, which may be too easy, the precursor alone first goes on depositing at 400 °C in rev-vdW-DF2."}, {"member": "Ir(CH2CHCH2)(CO)3", "note": "With shared crowding, 373 K. At 125 °C in optB88-vdW the deposit rises in step with the precursor's dose, though the precursor alone deposits almost nothing. That run has only the shared steps, and may crowd the precursor's own O, N or Si differently, so either result may be false. The precursor's carbon has no sink in the model's main runs, so any that stays shuts the face, and limits the growth by assumption. A lack of deposition by the precursor alone, or a window's upper end, is therefore no sign that it's stable. In the other limit, if its carbon can also become graphite with no barrier, which may be too easy, the precursor alone first goes on depositing at 75 °C in rev-vdW-DF2.", "rev-vdW-DF2": 348.0, "r²SCAN+rVV10": 373.0, "optB88-vdW": 348.0, "RPBE": 473.0}, {"member": "Ir(CH2CHCH2)3", "note": "No temperature can be given in RPBE. With shared crowding, 623 K. As the precursor lands, a ligand already lets go of much of its hold on the metal, so its binding includes that, and its first barriers aren't those of the whole molecule. Whether a search finds such a form is partly chance, and can make similar precursors' binding differ by over 2 eV. The precursor's carbon has no sink in the model's main runs, so any that stays shuts the face, and limits the growth by assumption. A lack of deposition by the precursor alone, or a window's upper end, is therefore no sign that it's stable. In the other limit, if its carbon can also become graphite with no barrier, which may be too easy, the precursor alone first goes on depositing at 200 °C in rev-vdW-DF2.", "rev-vdW-DF2": 673.0, "r²SCAN+rVV10": 573.0, "optB88-vdW": 648.0}, {"member": "Ir(CH2CHCHCH2)Cp", "note": "No temperature can be given in RPBE. With shared crowding, 773 K. The precursor's carbon has no sink in the model's main runs, so any that stays shuts the face, and limits the growth by assumption. A lack of deposition by the precursor alone, or a window's upper end, is therefore no sign that it's stable. In the other limit, if its carbon can also become graphite with no barrier, which may be too easy, the precursor alone first goes on depositing at 475 °C in rev-vdW-DF2.", "rev-vdW-DF2": 848.0, "r²SCAN+rVV10": 873.0, "optB88-vdW": 848.0}, {"member": "Ir(EtCp)(CO)2", "note": "No temperature can be given in r²SCAN+rVV10. With shared crowding, 373 K. At 600 °C in r²SCAN+rVV10 the deposit rises in step with the precursor's dose, though the precursor alone deposits almost nothing. That run has only the shared steps, and may crowd the precursor's own O, N or Si differently, so either result may be false. As the precursor lands, a ligand already lets go of much of its hold on the metal, so its binding includes that, and its first barriers aren't those of the whole molecule. Whether a search finds such a form is partly chance, and can make similar precursors' binding differ by over 2 eV. The precursor's carbon has no sink in the model's main runs, so any that stays shuts the face, and limits the growth by assumption. A lack of deposition by the precursor alone, or a window's upper end, is therefore no sign that it's stable.", "rev-vdW-DF2": 523.0, "optB88-vdW": 473.0, "RPBE": 598.0}, {"member": "Ir(EtCp)(chd)", "note": "No temperature can be given in rev-vdW-DF2, r²SCAN+rVV10, optB88-vdW and RPBE. The precursor's carbon has no sink in the model's main runs, so any that stays shuts the face, and limits the growth by assumption. A lack of deposition by the precursor alone, or a window's upper end, is therefore no sign that it's stable. In the other limit, if its carbon can also become graphite with no barrier, which may be too easy, the precursor alone first goes on depositing at 350 °C in rev-vdW-DF2."}, {"member": "Ir(EtCp)(cod)", "note": "No temperature can be given in rev-vdW-DF2, r²SCAN+rVV10, optB88-vdW and RPBE. The precursor's carbon has no sink in the model's main runs, so any that stays shuts the face, and limits the growth by assumption. A lack of deposition by the precursor alone, or a window's upper end, is therefore no sign that it's stable. In the other limit, if its carbon can also become graphite with no barrier, which may be too easy, the precursor alone first goes on depositing at 350 °C in rev-vdW-DF2."}, {"member": "Ir(Me-amd)(CO)2", "note": "The precursor's carbon has no sink in the model's main runs, so any that stays shuts the face, and limits the growth by assumption. A lack of deposition by the precursor alone, or a window's upper end, is therefore no sign that it's stable.", "rev-vdW-DF2": 523.0, "r²SCAN+rVV10": 548.0, "optB88-vdW": 448.0, "RPBE": 473.0}, {"member": "Ir(MeCp)(chd)", "note": "No temperature can be given in rev-vdW-DF2, r²SCAN+rVV10, optB88-vdW and RPBE. The precursor's carbon has no sink in the model's main runs, so any that stays shuts the face, and limits the growth by assumption. A lack of deposition by the precursor alone, or a window's upper end, is therefore no sign that it's stable. In the other limit, if its carbon can also become graphite with no barrier, which may be too easy, the precursor alone first goes on depositing at 425 °C in rev-vdW-DF2."}, {"member": "Ir(MeCp)(cod)", "note": "No temperature can be given in rev-vdW-DF2, r²SCAN+rVV10, optB88-vdW and RPBE. The precursor's carbon has no sink in the model's main runs, so any that stays shuts the face, and limits the growth by assumption. A lack of deposition by the precursor alone, or a window's upper end, is therefore no sign that it's stable. In the other limit, if its carbon can also become graphite with no barrier, which may be too easy, the precursor alone first goes on depositing at 400 °C in rev-vdW-DF2."}, {"member": "Ir(acac)(CO)2", "note": "No temperature can be given in RPBE. The precursor's carbon has no sink in the model's main runs, so any that stays shuts the face, and limits the growth by assumption. A lack of deposition by the precursor alone, or a window's upper end, is therefore no sign that it's stable.", "rev-vdW-DF2": 573.0, "r²SCAN+rVV10": 598.0, "optB88-vdW": 573.0}, {"member": "Ir(acac)3", "note": "No temperature can be given in rev-vdW-DF2, r²SCAN+rVV10, optB88-vdW and RPBE. The precursor's carbon has no sink in the model's main runs, so any that stays shuts the face, and limits the growth by assumption. A lack of deposition by the precursor alone, or a window's upper end, is therefore no sign that it's stable."}, {"member": "Ir(cod)Cp", "note": "No temperature can be given in rev-vdW-DF2, r²SCAN+rVV10, optB88-vdW and RPBE. With shared crowding, 923 K. The precursor's carbon has no sink in the model's main runs, so any that stays shuts the face, and limits the growth by assumption. A lack of deposition by the precursor alone, or a window's upper end, is therefore no sign that it's stable. In the other limit, if its carbon can also become graphite with no barrier, which may be too easy, the precursor alone first goes on depositing at 450 °C in rev-vdW-DF2."}, {"member": "Ir(hfac)(CO)2", "note": "No temperature can be given in rev-vdW-DF2, r²SCAN+rVV10, optB88-vdW and RPBE. The precursor's carbon has no sink in the model's main runs, so any that stays shuts the face, and limits the growth by assumption. A lack of deposition by the precursor alone, or a window's upper end, is therefore no sign that it's stable. In the other limit, if its carbon can also become graphite with no barrier, which may be too easy, the precursor alone still stops up to 650 °C in rev-vdW-DF2. Other residues, or fragments that don't reach bare C, can still shut the face, so that is no sign of stability either."}, {"member": "IrCl(CO)3", "note": "The precursor's carbon has no sink in the model's main runs, so any that stays shuts the face, and limits the growth by assumption. A lack of deposition by the precursor alone, or a window's upper end, is therefore no sign that it's stable. In the other limit, if its carbon can also become graphite with no barrier, which may be too easy, the precursor alone first goes on depositing at 200 °C in rev-vdW-DF2. IrCl3 (which is assumed to be as volatile as IrI3) leaves as fast as its vapour pressure in the model allows at 525 to 600 °C in rev-vdW-DF2; 575 to 650 °C in r²SCAN+rVV10; 550 to 650 °C in optB88-vdW. That rate is an upper bound, and the pressure can be several powers of ten off, so any etching, onset or end of growth there is unsure.", "rev-vdW-DF2": 473.0, "r²SCAN+rVV10": 523.0, "optB88-vdW": 498.0, "RPBE": 498.0}, {"member": "IrCl3", "note": "In rev-vdW-DF2, if it is as volatile as IrI3, IrCl3's dose is over 10,000 times its vapour pressure at 50 to 600 °C, so it would probably just condense there. The model doesn't let it, so any growth there may be false.", "rev-vdW-DF2": 498.0, "r²SCAN+rVV10": 548.0, "optB88-vdW": 498.0, "RPBE": 498.0}, {"member": "IrCp(CO)2", "note": "No temperature can be given in rev-vdW-DF2, r²SCAN+rVV10, optB88-vdW and RPBE. As the precursor lands, a ligand already lets go of much of its hold on the metal, so its binding includes that, and its first barriers aren't those of the whole molecule. Whether a search finds such a form is partly chance, and can make similar precursors' binding differ by over 2 eV. The precursor's carbon has no sink in the model's main runs, so any that stays shuts the face, and limits the growth by assumption. A lack of deposition by the precursor alone, or a window's upper end, is therefore no sign that it's stable. In the other limit, if its carbon can also become graphite with no barrier, which may be too easy, the precursor alone first goes on depositing at 450 °C in rev-vdW-DF2."}, {"member": "IrH(CO)4", "note": "With shared crowding, 373 K. The precursor's carbon has no sink in the model's main runs, so any that stays shuts the face, and limits the growth by assumption. A lack of deposition by the precursor alone, or a window's upper end, is therefore no sign that it's stable. In the other limit, if its carbon can also become graphite with no barrier, which may be too easy, the precursor alone first goes on depositing at 75 °C in rev-vdW-DF2.", "rev-vdW-DF2": 348.0, "r²SCAN+rVV10": 373.0, "optB88-vdW": 348.0, "RPBE": 348.0}, {"member": "IrH(PF3)4", "note": "None up to 923 K in rev-vdW-DF2 and RPBE.", "r²SCAN+rVV10": 373.0, "optB88-vdW": 448.0}], "agreement": {"margin": 25.0, "all methods but RPBE": {"on_each_member's_sign": {"agree": 11, "disagree": 0}, "on_each_pair's_order": {"agree": 39, "disagree": 2, "too_close_to_tell": 13}}, "all methods": {"on_each_member's_sign": {"agree": 11, "disagree": 0}, "on_each_pair's_order": {"agree": 36, "disagree": 2, "too_close_to_tell": 16}}, "rev-vdW-DF2 against optB88-vdW": {"on_each_member's_sign": {"agree": 10, "disagree": 0}, "on_each_pair's_order": {"agree": 37, "disagree": 1, "too_close_to_tell": 7}, "mean_difference": 15.0, "mean_absolute_difference_as_percent_of_the_mean_size": 3.8, "mean_absolute_difference_in_changes_between_members_as_percent_of_their_mean_size": 19.0}, "r²SCAN+rVV10 against optB88-vdW": {"on_each_member's_sign": {"agree": 10, "disagree": 0}, "on_each_pair's_order": {"agree": 33, "disagree": 1, "too_close_to_tell": 11}, "mean_difference": 17.5, "mean_absolute_difference_as_percent_of_the_mean_size": 9.0, "mean_absolute_difference_in_changes_between_members_as_percent_of_their_mean_size": 33.3}, "RPBE against optB88-vdW": {"on_each_member's_sign": {"agree": 6, "disagree": 0}, "on_each_pair's_order": {"agree": 5, "disagree": 0, "too_close_to_tell": 10}, "mean_difference": 45.8, "mean_absolute_difference_as_percent_of_the_mean_size": 10.5, "mean_absolute_difference_in_changes_between_members_as_percent_of_their_mean_size": 83.7}}}, {"quantity": "the lowest temperature at which one dose of the precursor by itself leaves a C atom a nm² in broken ligands, in K", "methods_and_checks": ["Our own mean-field simulations of thermal ALD on one face of the film, every 25 °C from 50 to 650 °C, with rate constants from plane-wave DFT: rev-vdW-DF2's structures and vibrations, and each functional's single points. The model has only the film's own surface and buries free carbon only where a quantity says so, so it can miss the decomposition that ends a real window. It assumes that by-products never return, so that an uphill cycle can run, that a dose of Si or B limits itself, and that just one layer of a compound film can react in a cycle, and mixes freely. It also assumes that H and a co-reactant's own species don't crowd the precursor's, though in DFT's layers they do. Many windows rest on that, so a note gives rev-vdW-DF2's value with shared crowding where it differs. Each cycle has its own list of steps, whose choice can change a carbon-bearing precursor's growth hundreds of times, and decide whether there is any. A full layer can jam, since a step's products need their whole size in it, which can give a false lack of growth. Growth can be very sensitive to those sizes: making one residue 7% smaller cut one cycle's a hundredfold, and giving fragments that differ only in H their own sizes, in place of one, moved some onsets by over 200 K, in several functionals alike. Growth counts as the film's where it's near its composition, the precursor doesn't go on depositing with its residues, and no one foreign solid stays favoured, with over one atom a nm² of its foreign elements on the face, through all the doses (in unlimited growth, the precursor's) of the last cycle, or of most of the last ones where they swing. One usually is after some dose, so a real film may be impure. Growth doesn't count as self-limited where a longer dose of the precursor, or of a co-reactant with Al or Zn, was found to raise the deposit steeply, to several layers. All four functionals put every checked deposition from a halide, a carbonyl or RuO4 too far uphill, by about half of its enthalpy's mean size, so a lack of growth, or etching, may be false even where they agree. This model missed our pass mark against published processes (70% of each outcome right, and temperatures within 50 K, better than guessing their median and 75% in order). So did an earlier version, whose cases guided its changes. It ran at its own doses, on flat faces, and is fitted to no case, but wasn't built blind to any. Growth counted, self-limited or not, at any temperature that the paper tried, unless one foreign solid stayed favoured. The figures are rev-vdW-DF2's. Its new cases are too few for a pass. Of 6 processes that grew the metal, it grew it in 3, but all of those are just old cases with one more dose. In 6 that grew an oxide or a nitride, it grew no metal, but nothing else either. For 7 precursors, its temperatures of decomposition were a mean 219 K from the published ones (42% of the absolute temperature; +162 K with its sign), or 120 K (23%; +40 K) if their carbon can become graphite, against 85 K for guessing their median. Many of the published ones are only upper bounds, and one is disputed. On the old cases, which are no test of the changes, it grew the metal in 19 of the 24 that did (RPBE in 4, and rev-vdW-DF2 in 2 if every adsorbate crowds every other), and wrongly in 3 of the 11 that didn't. It was off by 78 K (16%; +58 K) in 18 lowest reported temperatures of growth, against 47 K for guessing, and by 267 K (50%; +255 K) in 8 of decomposition, or 126 K (24%; +37 K) with graphite, against 86 K. Temperatures outside 50 to 650 °C count as those ends, and without graphite 9 of the 15 precursors didn't decompose below 650 °C. Most of the processes that grew the metal burn the ligands of Ru, Rh or Ir, and none confirms the model's growth from a chloride, or of a silicide or an aluminide. The model also missed our pass mark on published processes for Co, Cu, Ni, Pt, W and four nitrides, with no silicide or aluminide among them. They were listed beforehand, but the model was then changed after runs on closely related cycles, and a few weren't calculated. In rev-vdW-DF2 it grew the metal in 13 of 15 that did (7 if every adsorbate crowds every other, and 4 in RPBE), though two of those were only a Cu precursor's own decomposition. The count stayed at 13 until more of nitrogen's steps were added, which made it 14, but that came after these results had been seen, so the gain is no test. It grew the metal in just 2 of 12 more that had been set aside as poorer tests. It grew a conducting nitride in 2 of 10 that did, and only from 450 °C. Of 28 that gave an oxide, another nitride or nothing, it wrongly grew the conductor in 11 (4 with that crowding), and nothing in 14. With O₂ or O₃ as the only co-reactant, all 12 processes of Co, Cu, Ni and W really gave oxides, but it gave the metal in 7. It was off by a mean 122 K (23% of the absolute temperature; +89 K with its sign) in 11 lowest reported temperatures of growth, most of all on the nitrides, against 79 K for guessing their median. In 11 temperatures of decomposition, many only bounds and none on Cu or Ni, it was off by 264 K (51%; +264 K), or 135 K (26%; +84 K) with graphite, against 66 K. Those figures count as 650 °C the 2 that didn't grow below that, and the 7 that didn't decompose (1 with graphite)."], "members": [{"member": "Ir(C2H4)2(acac)", "note": "None up to 923 K in RPBE. Perhaps lower in rev-vdW-DF2, r²SCAN+rVV10 and optB88-vdW. The precursor's carbon has no sink in the model's main runs, so any that stays shuts the face, and limits the growth by assumption. A lack of deposition by the precursor alone, or a window's upper end, is therefore no sign that it's stable. In the other limit, if its carbon can also become graphite with no barrier, which may be too easy, the precursor alone first goes on depositing at 150 °C in rev-vdW-DF2."}, {"member": "Ir(C2H4)2Cp", "note": "None up to 923 K in RPBE. Perhaps lower in rev-vdW-DF2, r²SCAN+rVV10 and optB88-vdW. The precursor's carbon has no sink in the model's main runs, so any that stays shuts the face, and limits the growth by assumption. A lack of deposition by the precursor alone, or a window's upper end, is therefore no sign that it's stable. In the other limit, if its carbon can also become graphite with no barrier, which may be too easy, the precursor alone first goes on depositing at 400 °C in rev-vdW-DF2."}, {"member": "Ir(CH2CHCH2)(CO)3", "note": "Perhaps lower in rev-vdW-DF2, r²SCAN+rVV10 and optB88-vdW. At 125 °C in optB88-vdW the deposit rises in step with the precursor's dose, though the precursor alone deposits almost nothing. That run has only the shared steps, and may crowd the precursor's own O, N or Si differently, so either result may be false. The precursor's carbon has no sink in the model's main runs, so any that stays shuts the face, and limits the growth by assumption. A lack of deposition by the precursor alone, or a window's upper end, is therefore no sign that it's stable. In the other limit, if its carbon can also become graphite with no barrier, which may be too easy, the precursor alone first goes on depositing at 75 °C in rev-vdW-DF2.", "RPBE": 498.0}, {"member": "Ir(CH2CHCH2)3", "note": "None up to 923 K in RPBE. Perhaps lower in rev-vdW-DF2, r²SCAN+rVV10 and optB88-vdW. As the precursor lands, a ligand already lets go of much of its hold on the metal, so its binding includes that, and its first barriers aren't those of the whole molecule. Whether a search finds such a form is partly chance, and can make similar precursors' binding differ by over 2 eV. The precursor's carbon has no sink in the model's main runs, so any that stays shuts the face, and limits the growth by assumption. A lack of deposition by the precursor alone, or a window's upper end, is therefore no sign that it's stable. In the other limit, if its carbon can also become graphite with no barrier, which may be too easy, the precursor alone first goes on depositing at 200 °C in rev-vdW-DF2."}, {"member": "Ir(CH2CHCHCH2)Cp", "note": "None up to 923 K in RPBE. Perhaps lower in rev-vdW-DF2, r²SCAN+rVV10 and optB88-vdW. The precursor's carbon has no sink in the model's main runs, so any that stays shuts the face, and limits the growth by assumption. A lack of deposition by the precursor alone, or a window's upper end, is therefore no sign that it's stable. In the other limit, if its carbon can also become graphite with no barrier, which may be too easy, the precursor alone first goes on depositing at 475 °C in rev-vdW-DF2."}, {"member": "Ir(EtCp)(CO)2", "note": "Perhaps lower in rev-vdW-DF2, r²SCAN+rVV10 and optB88-vdW. At 600 °C in r²SCAN+rVV10 the deposit rises in step with the precursor's dose, though the precursor alone deposits almost nothing. That run has only the shared steps, and may crowd the precursor's own O, N or Si differently, so either result may be false. As the precursor lands, a ligand already lets go of much of its hold on the metal, so its binding includes that, and its first barriers aren't those of the whole molecule. Whether a search finds such a form is partly chance, and can make similar precursors' binding differ by over 2 eV. The precursor's carbon has no sink in the model's main runs, so any that stays shuts the face, and limits the growth by assumption. A lack of deposition by the precursor alone, or a window's upper end, is therefore no sign that it's stable.", "RPBE": 523.0}, {"member": "Ir(EtCp)(chd)", "note": "None up to 923 K in RPBE. Perhaps lower in rev-vdW-DF2, r²SCAN+rVV10 and optB88-vdW. The precursor's carbon has no sink in the model's main runs, so any that stays shuts the face, and limits the growth by assumption. A lack of deposition by the precursor alone, or a window's upper end, is therefore no sign that it's stable. In the other limit, if its carbon can also become graphite with no barrier, which may be too easy, the precursor alone first goes on depositing at 350 °C in rev-vdW-DF2."}, {"member": "Ir(EtCp)(cod)", "note": "None up to 923 K in RPBE. Perhaps lower in rev-vdW-DF2, r²SCAN+rVV10 and optB88-vdW. The precursor's carbon has no sink in the model's main runs, so any that stays shuts the face, and limits the growth by assumption. A lack of deposition by the precursor alone, or a window's upper end, is therefore no sign that it's stable. In the other limit, if its carbon can also become graphite with no barrier, which may be too easy, the precursor alone first goes on depositing at 350 °C in rev-vdW-DF2."}, {"member": "Ir(Me-amd)(CO)2", "note": "Perhaps lower in rev-vdW-DF2, r²SCAN+rVV10 and optB88-vdW. The precursor's carbon has no sink in the model's main runs, so any that stays shuts the face, and limits the growth by assumption. A lack of deposition by the precursor alone, or a window's upper end, is therefore no sign that it's stable.", "RPBE": 448.0}, {"member": "Ir(MeCp)(chd)", "note": "None up to 923 K in RPBE. Perhaps lower in rev-vdW-DF2, r²SCAN+rVV10 and optB88-vdW. The precursor's carbon has no sink in the model's main runs, so any that stays shuts the face, and limits the growth by assumption. A lack of deposition by the precursor alone, or a window's upper end, is therefore no sign that it's stable. In the other limit, if its carbon can also become graphite with no barrier, which may be too easy, the precursor alone first goes on depositing at 425 °C in rev-vdW-DF2."}, {"member": "Ir(MeCp)(cod)", "note": "None up to 923 K in RPBE. Perhaps lower in rev-vdW-DF2, r²SCAN+rVV10 and optB88-vdW. The precursor's carbon has no sink in the model's main runs, so any that stays shuts the face, and limits the growth by assumption. A lack of deposition by the precursor alone, or a window's upper end, is therefore no sign that it's stable. In the other limit, if its carbon can also become graphite with no barrier, which may be too easy, the precursor alone first goes on depositing at 400 °C in rev-vdW-DF2."}, {"member": "Ir(acac)(CO)2", "note": "None up to 923 K in RPBE. Perhaps lower in rev-vdW-DF2, r²SCAN+rVV10 and optB88-vdW. The precursor's carbon has no sink in the model's main runs, so any that stays shuts the face, and limits the growth by assumption. A lack of deposition by the precursor alone, or a window's upper end, is therefore no sign that it's stable."}, {"member": "Ir(acac)3", "note": "None up to 923 K in RPBE. Perhaps lower in rev-vdW-DF2, r²SCAN+rVV10 and optB88-vdW. The precursor's carbon has no sink in the model's main runs, so any that stays shuts the face, and limits the growth by assumption. A lack of deposition by the precursor alone, or a window's upper end, is therefore no sign that it's stable."}, {"member": "Ir(cod)Cp", "note": "None up to 923 K in RPBE. Perhaps lower in rev-vdW-DF2, r²SCAN+rVV10 and optB88-vdW. The precursor's carbon has no sink in the model's main runs, so any that stays shuts the face, and limits the growth by assumption. A lack of deposition by the precursor alone, or a window's upper end, is therefore no sign that it's stable. In the other limit, if its carbon can also become graphite with no barrier, which may be too easy, the precursor alone first goes on depositing at 450 °C in rev-vdW-DF2."}, {"member": "Ir(hfac)(CO)2", "note": "None up to 923 K in RPBE. Perhaps lower in rev-vdW-DF2, r²SCAN+rVV10 and optB88-vdW. The precursor's carbon has no sink in the model's main runs, so any that stays shuts the face, and limits the growth by assumption. A lack of deposition by the precursor alone, or a window's upper end, is therefore no sign that it's stable. In the other limit, if its carbon can also become graphite with no barrier, which may be too easy, the precursor alone still stops up to 650 °C in rev-vdW-DF2. Other residues, or fragments that don't reach bare C, can still shut the face, so that is no sign of stability either."}, {"member": "IrCl(CO)3", "note": "None up to 923 K in rev-vdW-DF2, r²SCAN+rVV10, optB88-vdW and RPBE. The precursor's carbon has no sink in the model's main runs, so any that stays shuts the face, and limits the growth by assumption. A lack of deposition by the precursor alone, or a window's upper end, is therefore no sign that it's stable. In the other limit, if its carbon can also become graphite with no barrier, which may be too easy, the precursor alone first goes on depositing at 200 °C in rev-vdW-DF2. IrCl3 (which is assumed to be as volatile as IrI3) leaves as fast as its vapour pressure in the model allows at 525 to 600 °C in rev-vdW-DF2; 575 to 650 °C in r²SCAN+rVV10; 550 to 650 °C in optB88-vdW. That rate is an upper bound, and the pressure can be several powers of ten off, so any etching, onset or end of growth there is unsure."}, {"member": "IrCp(CO)2", "note": "Perhaps lower in rev-vdW-DF2, r²SCAN+rVV10 and optB88-vdW. With shared crowding, 373 K. As the precursor lands, a ligand already lets go of much of its hold on the metal, so its binding includes that, and its first barriers aren't those of the whole molecule. Whether a search finds such a form is partly chance, and can make similar precursors' binding differ by over 2 eV. The precursor's carbon has no sink in the model's main runs, so any that stays shuts the face, and limits the growth by assumption. A lack of deposition by the precursor alone, or a window's upper end, is therefore no sign that it's stable. In the other limit, if its carbon can also become graphite with no barrier, which may be too easy, the precursor alone first goes on depositing at 450 °C in rev-vdW-DF2.", "RPBE": 598.0}, {"member": "IrH(CO)4", "note": "None up to 923 K in rev-vdW-DF2, r²SCAN+rVV10, optB88-vdW and RPBE. The precursor's carbon has no sink in the model's main runs, so any that stays shuts the face, and limits the growth by assumption. A lack of deposition by the precursor alone, or a window's upper end, is therefore no sign that it's stable. In the other limit, if its carbon can also become graphite with no barrier, which may be too easy, the precursor alone first goes on depositing at 75 °C in rev-vdW-DF2."}]}, {"quantity": "the lowest temperature at which the precursor by itself goes on depositing if its carbon can also become graphite with no barrier, in K", "methods_and_checks": ["Our own mean-field simulations of thermal ALD on one face of the film, every 25 °C from 50 to 650 °C, with rate constants from plane-wave DFT: rev-vdW-DF2's structures and vibrations, and each functional's single points. The model has only the film's own surface and buries free carbon only where a quantity says so, so it can miss the decomposition that ends a real window. It assumes that by-products never return, so that an uphill cycle can run, that a dose of Si or B limits itself, and that just one layer of a compound film can react in a cycle, and mixes freely. It also assumes that H and a co-reactant's own species don't crowd the precursor's, though in DFT's layers they do. Many windows rest on that, so a note gives rev-vdW-DF2's value with shared crowding where it differs. Each cycle has its own list of steps, whose choice can change a carbon-bearing precursor's growth hundreds of times, and decide whether there is any. A full layer can jam, since a step's products need their whole size in it, which can give a false lack of growth. Growth can be very sensitive to those sizes: making one residue 7% smaller cut one cycle's a hundredfold, and giving fragments that differ only in H their own sizes, in place of one, moved some onsets by over 200 K, in several functionals alike. Growth counts as the film's where it's near its composition, the precursor doesn't go on depositing with its residues, and no one foreign solid stays favoured, with over one atom a nm² of its foreign elements on the face, through all the doses (in unlimited growth, the precursor's) of the last cycle, or of most of the last ones where they swing. One usually is after some dose, so a real film may be impure. Growth doesn't count as self-limited where a longer dose of the precursor, or of a co-reactant with Al or Zn, was found to raise the deposit steeply, to several layers. All four functionals put every checked deposition from a halide, a carbonyl or RuO4 too far uphill, by about half of its enthalpy's mean size, so a lack of growth, or etching, may be false even where they agree. This model missed our pass mark against published processes (70% of each outcome right, and temperatures within 50 K, better than guessing their median and 75% in order). So did an earlier version, whose cases guided its changes. It ran at its own doses, on flat faces, and is fitted to no case, but wasn't built blind to any. Growth counted, self-limited or not, at any temperature that the paper tried, unless one foreign solid stayed favoured. The figures are rev-vdW-DF2's. Its new cases are too few for a pass. Of 6 processes that grew the metal, it grew it in 3, but all of those are just old cases with one more dose. In 6 that grew an oxide or a nitride, it grew no metal, but nothing else either. For 7 precursors, its temperatures of decomposition were a mean 219 K from the published ones (42% of the absolute temperature; +162 K with its sign), or 120 K (23%; +40 K) if their carbon can become graphite, against 85 K for guessing their median. Many of the published ones are only upper bounds, and one is disputed. On the old cases, which are no test of the changes, it grew the metal in 19 of the 24 that did (RPBE in 4, and rev-vdW-DF2 in 2 if every adsorbate crowds every other), and wrongly in 3 of the 11 that didn't. It was off by 78 K (16%; +58 K) in 18 lowest reported temperatures of growth, against 47 K for guessing, and by 267 K (50%; +255 K) in 8 of decomposition, or 126 K (24%; +37 K) with graphite, against 86 K. Temperatures outside 50 to 650 °C count as those ends, and without graphite 9 of the 15 precursors didn't decompose below 650 °C. Most of the processes that grew the metal burn the ligands of Ru, Rh or Ir, and none confirms the model's growth from a chloride, or of a silicide or an aluminide. The model also missed our pass mark on published processes for Co, Cu, Ni, Pt, W and four nitrides, with no silicide or aluminide among them. They were listed beforehand, but the model was then changed after runs on closely related cycles, and a few weren't calculated. In rev-vdW-DF2 it grew the metal in 13 of 15 that did (7 if every adsorbate crowds every other, and 4 in RPBE), though two of those were only a Cu precursor's own decomposition. The count stayed at 13 until more of nitrogen's steps were added, which made it 14, but that came after these results had been seen, so the gain is no test. It grew the metal in just 2 of 12 more that had been set aside as poorer tests. It grew a conducting nitride in 2 of 10 that did, and only from 450 °C. Of 28 that gave an oxide, another nitride or nothing, it wrongly grew the conductor in 11 (4 with that crowding), and nothing in 14. With O₂ or O₃ as the only co-reactant, all 12 processes of Co, Cu, Ni and W really gave oxides, but it gave the metal in 7. It was off by a mean 122 K (23% of the absolute temperature; +89 K with its sign) in 11 lowest reported temperatures of growth, most of all on the nitrides, against 79 K for guessing their median. In 11 temperatures of decomposition, many only bounds and none on Cu or Ni, it was off by 264 K (51%; +264 K), or 135 K (26%; +84 K) with graphite, against 66 K. Those figures count as 650 °C the 2 that didn't grow below that, and the 7 that didn't decompose (1 with graphite)."], "members": [{"member": "Ir(C2H4)2(acac)", "note": "No temperature can be given in RPBE. With shared crowding, 448 K. The precursor's carbon has no sink in the model's main runs, so any that stays shuts the face, and limits the growth by assumption. A lack of deposition by the precursor alone, or a window's upper end, is therefore no sign that it's stable. In the other limit, if its carbon can also become graphite with no barrier, which may be too easy, the precursor alone first goes on depositing at 150 °C in rev-vdW-DF2.", "rev-vdW-DF2": 423.0, "r²SCAN+rVV10": 473.0, "optB88-vdW": 423.0}, {"member": "Ir(C2H4)2Cp", "note": "No temperature can be given in RPBE. The precursor's carbon has no sink in the model's main runs, so any that stays shuts the face, and limits the growth by assumption. A lack of deposition by the precursor alone, or a window's upper end, is therefore no sign that it's stable. In the other limit, if its carbon can also become graphite with no barrier, which may be too easy, the precursor alone first goes on depositing at 400 °C in rev-vdW-DF2.", "rev-vdW-DF2": 673.0, "r²SCAN+rVV10": 698.0, "optB88-vdW": 673.0}, {"member": "Ir(CH2CHCH2)(CO)3", "note": "With shared crowding, 373 K. At 125 °C in optB88-vdW the deposit rises in step with the precursor's dose, though the precursor alone deposits almost nothing. That run has only the shared steps, and may crowd the precursor's own O, N or Si differently, so either result may be false. The precursor's carbon has no sink in the model's main runs, so any that stays shuts the face, and limits the growth by assumption. A lack of deposition by the precursor alone, or a window's upper end, is therefore no sign that it's stable. In the other limit, if its carbon can also become graphite with no barrier, which may be too easy, the precursor alone first goes on depositing at 75 °C in rev-vdW-DF2.", "rev-vdW-DF2": 348.0, "r²SCAN+rVV10": 373.0, "optB88-vdW": 348.0, "RPBE": 473.0}, {"member": "Ir(CH2CHCH2)3", "note": "No temperature can be given in RPBE. As the precursor lands, a ligand already lets go of much of its hold on the metal, so its binding includes that, and its first barriers aren't those of the whole molecule. Whether a search finds such a form is partly chance, and can make similar precursors' binding differ by over 2 eV. The precursor's carbon has no sink in the model's main runs, so any that stays shuts the face, and limits the growth by assumption. A lack of deposition by the precursor alone, or a window's upper end, is therefore no sign that it's stable. In the other limit, if its carbon can also become graphite with no barrier, which may be too easy, the precursor alone first goes on depositing at 200 °C in rev-vdW-DF2.", "rev-vdW-DF2": 473.0, "r²SCAN+rVV10": 523.0, "optB88-vdW": 473.0}, {"member": "Ir(CH2CHCHCH2)Cp", "note": "No temperature can be given in RPBE. With shared crowding, 723 K. The precursor's carbon has no sink in the model's main runs, so any that stays shuts the face, and limits the growth by assumption. A lack of deposition by the precursor alone, or a window's upper end, is therefore no sign that it's stable. In the other limit, if its carbon can also become graphite with no barrier, which may be too easy, the precursor alone first goes on depositing at 475 °C in rev-vdW-DF2.", "rev-vdW-DF2": 748.0, "r²SCAN+rVV10": 773.0, "optB88-vdW": 748.0}, {"member": "Ir(EtCp)(CO)2", "note": "With shared crowding, 373 K. At 600 °C in r²SCAN+rVV10 the deposit rises in step with the precursor's dose, though the precursor alone deposits almost nothing. That run has only the shared steps, and may crowd the precursor's own O, N or Si differently, so either result may be false. As the precursor lands, a ligand already lets go of much of its hold on the metal, so its binding includes that, and its first barriers aren't those of the whole molecule. Whether a search finds such a form is partly chance, and can make similar precursors' binding differ by over 2 eV. The precursor's carbon has no sink in the model's main runs, so any that stays shuts the face, and limits the growth by assumption. A lack of deposition by the precursor alone, or a window's upper end, is therefore no sign that it's stable.", "rev-vdW-DF2": 498.0, "r²SCAN+rVV10": 573.0, "optB88-vdW": 473.0, "RPBE": 598.0}, {"member": "Ir(EtCp)(chd)", "note": "No temperature can be given in RPBE. The precursor's carbon has no sink in the model's main runs, so any that stays shuts the face, and limits the growth by assumption. A lack of deposition by the precursor alone, or a window's upper end, is therefore no sign that it's stable. In the other limit, if its carbon can also become graphite with no barrier, which may be too easy, the precursor alone first goes on depositing at 350 °C in rev-vdW-DF2.", "rev-vdW-DF2": 623.0, "r²SCAN+rVV10": 673.0, "optB88-vdW": 623.0}, {"member": "Ir(EtCp)(cod)", "note": "No temperature can be given in RPBE. The precursor's carbon has no sink in the model's main runs, so any that stays shuts the face, and limits the growth by assumption. A lack of deposition by the precursor alone, or a window's upper end, is therefore no sign that it's stable. In the other limit, if its carbon can also become graphite with no barrier, which may be too easy, the precursor alone first goes on depositing at 350 °C in rev-vdW-DF2.", "rev-vdW-DF2": 623.0, "r²SCAN+rVV10": 698.0, "optB88-vdW": 623.0}, {"member": "Ir(Me-amd)(CO)2", "note": "The precursor's carbon has no sink in the model's main runs, so any that stays shuts the face, and limits the growth by assumption. A lack of deposition by the precursor alone, or a window's upper end, is therefore no sign that it's stable.", "rev-vdW-DF2": 448.0, "r²SCAN+rVV10": 498.0, "optB88-vdW": 448.0, "RPBE": 473.0}, {"member": "Ir(MeCp)(chd)", "note": "No temperature can be given in RPBE. With shared crowding, 673 K. The precursor's carbon has no sink in the model's main runs, so any that stays shuts the face, and limits the growth by assumption. A lack of deposition by the precursor alone, or a window's upper end, is therefore no sign that it's stable. In the other limit, if its carbon can also become graphite with no barrier, which may be too easy, the precursor alone first goes on depositing at 425 °C in rev-vdW-DF2.", "rev-vdW-DF2": 698.0, "r²SCAN+rVV10": 748.0, "optB88-vdW": 673.0}, {"member": "Ir(MeCp)(cod)", "note": "No temperature can be given in RPBE. With shared crowding, 648 K. The precursor's carbon has no sink in the model's main runs, so any that stays shuts the face, and limits the growth by assumption. A lack of deposition by the precursor alone, or a window's upper end, is therefore no sign that it's stable. In the other limit, if its carbon can also become graphite with no barrier, which may be too easy, the precursor alone first goes on depositing at 400 °C in rev-vdW-DF2.", "rev-vdW-DF2": 673.0, "r²SCAN+rVV10": 673.0, "optB88-vdW": 773.0}, {"member": "Ir(acac)(CO)2", "note": "The precursor's carbon has no sink in the model's main runs, so any that stays shuts the face, and limits the growth by assumption. A lack of deposition by the precursor alone, or a window's upper end, is therefore no sign that it's stable.", "rev-vdW-DF2": 448.0, "r²SCAN+rVV10": 473.0, "optB88-vdW": 448.0, "RPBE": 523.0}, {"member": "Ir(acac)3", "note": "No temperature can be given in RPBE. The precursor's carbon has no sink in the model's main runs, so any that stays shuts the face, and limits the growth by assumption. A lack of deposition by the precursor alone, or a window's upper end, is therefore no sign that it's stable.", "rev-vdW-DF2": 498.0, "r²SCAN+rVV10": 548.0, "optB88-vdW": 498.0}, {"member": "Ir(cod)Cp", "note": "No temperature can be given in RPBE. With shared crowding, 698 K. The precursor's carbon has no sink in the model's main runs, so any that stays shuts the face, and limits the growth by assumption. A lack of deposition by the precursor alone, or a window's upper end, is therefore no sign that it's stable. In the other limit, if its carbon can also become graphite with no barrier, which may be too easy, the precursor alone first goes on depositing at 450 °C in rev-vdW-DF2.", "rev-vdW-DF2": 723.0, "r²SCAN+rVV10": 773.0, "optB88-vdW": 748.0}, {"member": "Ir(hfac)(CO)2", "note": "No temperature can be given in rev-vdW-DF2, r²SCAN+rVV10, optB88-vdW and RPBE. The precursor's carbon has no sink in the model's main runs, so any that stays shuts the face, and limits the growth by assumption. A lack of deposition by the precursor alone, or a window's upper end, is therefore no sign that it's stable. In the other limit, if its carbon can also become graphite with no barrier, which may be too easy, the precursor alone still stops up to 650 °C in rev-vdW-DF2. Other residues, or fragments that don't reach bare C, can still shut the face, so that is no sign of stability either."}, {"member": "IrCl(CO)3", "note": "The precursor's carbon has no sink in the model's main runs, so any that stays shuts the face, and limits the growth by assumption. A lack of deposition by the precursor alone, or a window's upper end, is therefore no sign that it's stable. In the other limit, if its carbon can also become graphite with no barrier, which may be too easy, the precursor alone first goes on depositing at 200 °C in rev-vdW-DF2. IrCl3 (which is assumed to be as volatile as IrI3) leaves as fast as its vapour pressure in the model allows at 525 to 600 °C in rev-vdW-DF2; 575 to 650 °C in r²SCAN+rVV10; 550 to 650 °C in optB88-vdW. That rate is an upper bound, and the pressure can be several powers of ten off, so any etching, onset or end of growth there is unsure.", "rev-vdW-DF2": 473.0, "r²SCAN+rVV10": 523.0, "optB88-vdW": 498.0, "RPBE": 498.0}, {"member": "IrCp(CO)2", "note": "As the precursor lands, a ligand already lets go of much of its hold on the metal, so its binding includes that, and its first barriers aren't those of the whole molecule. Whether a search finds such a form is partly chance, and can make similar precursors' binding differ by over 2 eV. The precursor's carbon has no sink in the model's main runs, so any that stays shuts the face, and limits the growth by assumption. A lack of deposition by the precursor alone, or a window's upper end, is therefore no sign that it's stable. In the other limit, if its carbon can also become graphite with no barrier, which may be too easy, the precursor alone first goes on depositing at 450 °C in rev-vdW-DF2.", "rev-vdW-DF2": 723.0, "r²SCAN+rVV10": 748.0, "optB88-vdW": 723.0, "RPBE": 673.0}, {"member": "IrH(CO)4", "note": "With shared crowding, 373 K. The precursor's carbon has no sink in the model's main runs, so any that stays shuts the face, and limits the growth by assumption. A lack of deposition by the precursor alone, or a window's upper end, is therefore no sign that it's stable. In the other limit, if its carbon can also become graphite with no barrier, which may be too easy, the precursor alone first goes on depositing at 75 °C in rev-vdW-DF2.", "rev-vdW-DF2": 348.0, "r²SCAN+rVV10": 373.0, "optB88-vdW": 348.0, "RPBE": 348.0}], "agreement": {"margin": 25.0, "all methods but RPBE": {"on_each_member's_sign": {"agree": 17, "disagree": 0}, "on_each_pair's_order": {"agree": 103, "disagree": 2, "too_close_to_tell": 31}}, "all methods": {"on_each_member's_sign": {"agree": 17, "disagree": 0}, "on_each_pair's_order": {"agree": 101, "disagree": 2, "too_close_to_tell": 33}}, "r²SCAN+rVV10 against rev-vdW-DF2": {"on_each_member's_sign": {"agree": 17, "disagree": 0}, "on_each_pair's_order": {"agree": 108, "disagree": 0, "too_close_to_tell": 28}, "mean_difference": 41.2, "mean_absolute_difference_as_percent_of_the_mean_size": 7.4, "mean_absolute_difference_in_changes_between_members_as_percent_of_their_mean_size": 13.4}, "optB88-vdW against rev-vdW-DF2": {"on_each_member's_sign": {"agree": 17, "disagree": 0}, "on_each_pair's_order": {"agree": 108, "disagree": 1, "too_close_to_tell": 27}, "mean_difference": 5.88, "mean_absolute_difference_as_percent_of_the_mean_size": 2.1, "mean_absolute_difference_in_changes_between_members_as_percent_of_their_mean_size": 13.9}, "RPBE against rev-vdW-DF2": {"on_each_member's_sign": {"agree": 7, "disagree": 0}, "on_each_pair's_order": {"agree": 14, "disagree": 0, "too_close_to_tell": 7}, "mean_difference": 42.9, "mean_absolute_difference_as_percent_of_the_mean_size": 12.2, "mean_absolute_difference_in_changes_between_members_as_percent_of_their_mean_size": 53.4}}}, {"quantity": "the width of the film's window of self-limited growth up to 400 °C, in K (25 for each temperature in it)", "methods_and_checks": ["Our own mean-field simulations of thermal ALD on one face of the film, every 25 °C from 50 to 650 °C, with rate constants from plane-wave DFT: rev-vdW-DF2's structures and vibrations, and each functional's single points. The model has only the film's own surface and buries free carbon only where a quantity says so, so it can miss the decomposition that ends a real window. It assumes that by-products never return, so that an uphill cycle can run, that a dose of Si or B limits itself, and that just one layer of a compound film can react in a cycle, and mixes freely. It also assumes that H and a co-reactant's own species don't crowd the precursor's, though in DFT's layers they do. Many windows rest on that, so a note gives rev-vdW-DF2's value with shared crowding where it differs. Each cycle has its own list of steps, whose choice can change a carbon-bearing precursor's growth hundreds of times, and decide whether there is any. A full layer can jam, since a step's products need their whole size in it, which can give a false lack of growth. Growth can be very sensitive to those sizes: making one residue 7% smaller cut one cycle's a hundredfold, and giving fragments that differ only in H their own sizes, in place of one, moved some onsets by over 200 K, in several functionals alike. Growth counts as the film's where it's near its composition, the precursor doesn't go on depositing with its residues, and no one foreign solid stays favoured, with over one atom a nm² of its foreign elements on the face, through all the doses (in unlimited growth, the precursor's) of the last cycle, or of most of the last ones where they swing. One usually is after some dose, so a real film may be impure. Growth doesn't count as self-limited where a longer dose of the precursor, or of a co-reactant with Al or Zn, was found to raise the deposit steeply, to several layers. All four functionals put every checked deposition from a halide, a carbonyl or RuO4 too far uphill, by about half of its enthalpy's mean size, so a lack of growth, or etching, may be false even where they agree. This model missed our pass mark against published processes (70% of each outcome right, and temperatures within 50 K, better than guessing their median and 75% in order). So did an earlier version, whose cases guided its changes. It ran at its own doses, on flat faces, and is fitted to no case, but wasn't built blind to any. Growth counted, self-limited or not, at any temperature that the paper tried, unless one foreign solid stayed favoured. The figures are rev-vdW-DF2's. Its new cases are too few for a pass. Of 6 processes that grew the metal, it grew it in 3, but all of those are just old cases with one more dose. In 6 that grew an oxide or a nitride, it grew no metal, but nothing else either. For 7 precursors, its temperatures of decomposition were a mean 219 K from the published ones (42% of the absolute temperature; +162 K with its sign), or 120 K (23%; +40 K) if their carbon can become graphite, against 85 K for guessing their median. Many of the published ones are only upper bounds, and one is disputed. On the old cases, which are no test of the changes, it grew the metal in 19 of the 24 that did (RPBE in 4, and rev-vdW-DF2 in 2 if every adsorbate crowds every other), and wrongly in 3 of the 11 that didn't. It was off by 78 K (16%; +58 K) in 18 lowest reported temperatures of growth, against 47 K for guessing, and by 267 K (50%; +255 K) in 8 of decomposition, or 126 K (24%; +37 K) with graphite, against 86 K. Temperatures outside 50 to 650 °C count as those ends, and without graphite 9 of the 15 precursors didn't decompose below 650 °C. Most of the processes that grew the metal burn the ligands of Ru, Rh or Ir, and none confirms the model's growth from a chloride, or of a silicide or an aluminide. The model also missed our pass mark on published processes for Co, Cu, Ni, Pt, W and four nitrides, with no silicide or aluminide among them. They were listed beforehand, but the model was then changed after runs on closely related cycles, and a few weren't calculated. In rev-vdW-DF2 it grew the metal in 13 of 15 that did (7 if every adsorbate crowds every other, and 4 in RPBE), though two of those were only a Cu precursor's own decomposition. The count stayed at 13 until more of nitrogen's steps were added, which made it 14, but that came after these results had been seen, so the gain is no test. It grew the metal in just 2 of 12 more that had been set aside as poorer tests. It grew a conducting nitride in 2 of 10 that did, and only from 450 °C. Of 28 that gave an oxide, another nitride or nothing, it wrongly grew the conductor in 11 (4 with that crowding), and nothing in 14. With O₂ or O₃ as the only co-reactant, all 12 processes of Co, Cu, Ni and W really gave oxides, but it gave the metal in 7. It was off by a mean 122 K (23% of the absolute temperature; +89 K with its sign) in 11 lowest reported temperatures of growth, most of all on the nitrides, against 79 K for guessing their median. In 11 temperatures of decomposition, many only bounds and none on Cu or Ni, it was off by 264 K (51%; +264 K), or 135 K (26%; +84 K) with graphite, against 66 K. Those figures count as 650 °C the 2 that didn't grow below that, and the 7 that didn't decompose (1 with graphite)."], "members": [{"member": "Ir(C2H4)2(acac)", "note": "With shared crowding, 75 K. The precursor's own deposition leaves 50 K of rev-vdW-DF2's window if its carbon can also become graphite with no barrier. The model keeps such atoms on top, for another dose to remove, so a real film may be less pure, or that solid. The precursor's carbon has no sink in the model's main runs, so any that stays shuts the face, and limits the growth by assumption. A lack of deposition by the precursor alone, or a window's upper end, is therefore no sign that it's stable. In the other limit, if its carbon can also become graphite with no barrier, which may be too easy, the precursor alone first goes on depositing at 150 °C in rev-vdW-DF2. IrO2 or IrO3 leaves as fast as its vapour pressure in the model allows at 325 to 650 °C in rev-vdW-DF2; 500 to 650 °C in r²SCAN+rVV10; 325 to 650 °C in optB88-vdW. That rate is an upper bound, and the pressure can be several powers of ten off, so any etching, onset or end of growth there is unsure. Up to 400 °C the film is etched as IrO3 in only some functionals (400 °C in rev-vdW-DF2; 50 to 400 °C in RPBE), so that may be their error. At 50 °C that gas's vapour pressure is about 1e-21 Pa in rev-vdW-DF2, 1e-30 Pa in r²SCAN+rVV10, 1e-22 Pa in optB88-vdW and 1e2 Pa in RPBE.", "r²SCAN+rVV10": 300.0, "RPBE": 0.0}, {"member": "Ir(C2H4)2Cp", "note": "With shared crowding, 50 K. The model keeps such atoms on top, for another dose to remove, so a real film may be less pure, or that solid. The precursor's carbon has no sink in the model's main runs, so any that stays shuts the face, and limits the growth by assumption. A lack of deposition by the precursor alone, or a window's upper end, is therefore no sign that it's stable. In the other limit, if its carbon can also become graphite with no barrier, which may be too easy, the precursor alone first goes on depositing at 400 °C in rev-vdW-DF2. IrO2 or IrO3 leaves as fast as its vapour pressure in the model allows at 325 to 650 °C in rev-vdW-DF2; 500 to 650 °C in r²SCAN+rVV10; 325 to 650 °C in optB88-vdW. That rate is an upper bound, and the pressure can be several powers of ten off, so any etching, onset or end of growth there is unsure. Up to 400 °C the film is etched as IrO3 in only some functionals (400 °C in rev-vdW-DF2; 50 to 400 °C in RPBE), so that may be their error. At 50 °C that gas's vapour pressure is about 1e-21 Pa in rev-vdW-DF2, 1e-30 Pa in r²SCAN+rVV10, 1e-22 Pa in optB88-vdW and 1e2 Pa in RPBE.", "RPBE": 0.0}, {"member": "Ir(CH2CHCH2)(CO)3", "note": "With shared crowding, 25 K. The precursor's own deposition leaves 50 K of rev-vdW-DF2's window if its carbon can also become graphite with no barrier. The model keeps such atoms on top, for another dose to remove, so a real film may be less pure, or that solid. At 125 °C in optB88-vdW the deposit rises in step with the precursor's dose, though the precursor alone deposits almost nothing. That run has only the shared steps, and may crowd the precursor's own O, N or Si differently, so either result may be false. The precursor's carbon has no sink in the model's main runs, so any that stays shuts the face, and limits the growth by assumption. A lack of deposition by the precursor alone, or a window's upper end, is therefore no sign that it's stable. In the other limit, if its carbon can also become graphite with no barrier, which may be too easy, the precursor alone first goes on depositing at 75 °C in rev-vdW-DF2. IrO2 or IrO3 leaves as fast as its vapour pressure in the model allows at 325 to 650 °C in rev-vdW-DF2; 500 to 650 °C in r²SCAN+rVV10; 325 to 650 °C in optB88-vdW. That rate is an upper bound, and the pressure can be several powers of ten off, so any etching, onset or end of growth there is unsure. Only thresholds tell the two apart, so it may still rise in step with the dose. Up to 400 °C the film is etched as IrO3 in only some functionals (50 to 400 °C in RPBE), so that may be their error. At 50 °C that gas's vapour pressure is about 1e-21 Pa in rev-vdW-DF2, 1e-30 Pa in r²SCAN+rVV10, 1e-22 Pa in optB88-vdW and 1e2 Pa in RPBE.", "RPBE": 0.0}, {"member": "Ir(CH2CHCH2)3", "note": "With shared crowding, 150 K. The model keeps such atoms on top, for another dose to remove, so a real film may be less pure, or that solid. As the precursor lands, a ligand already lets go of much of its hold on the metal, so its binding includes that, and its first barriers aren't those of the whole molecule. Whether a search finds such a form is partly chance, and can make similar precursors' binding differ by over 2 eV. The precursor's carbon has no sink in the model's main runs, so any that stays shuts the face, and limits the growth by assumption. A lack of deposition by the precursor alone, or a window's upper end, is therefore no sign that it's stable. In the other limit, if its carbon can also become graphite with no barrier, which may be too easy, the precursor alone first goes on depositing at 200 °C in rev-vdW-DF2. IrO2 or IrO3 leaves as fast as its vapour pressure in the model allows at 325 to 650 °C in rev-vdW-DF2; 500 to 650 °C in r²SCAN+rVV10; 325 to 650 °C in optB88-vdW. That rate is an upper bound, and the pressure can be several powers of ten off, so any etching, onset or end of growth there is unsure. At 50 °C in rev-vdW-DF2 the cycles don't settle, but swing, and their mean is given. Such swings need the model's uniform layer, and may not be real. Up to 400 °C the film is etched as IrO3 in only some functionals (375 to 400 °C in rev-vdW-DF2; 400 °C in optB88-vdW; 50 to 400 °C in RPBE), so that may be their error. At 50 °C that gas's vapour pressure is about 1e-21 Pa in rev-vdW-DF2, 1e-30 Pa in r²SCAN+rVV10, 1e-22 Pa in optB88-vdW and 1e2 Pa in RPBE.", "RPBE": 0.0}, {"member": "Ir(CH2CHCHCH2)Cp", "note": "With shared crowding, 0 K. At 300 °C rev-vdW-DF2 favours solid C after Ir(CH2CHCHCH2)Cp, by 0.95 eV an atom; and IrO2 after O2, by 0.42 eV an atom. The model keeps such atoms on top, for another dose to remove, so a real film may be less pure, or that solid. The precursor's carbon has no sink in the model's main runs, so any that stays shuts the face, and limits the growth by assumption. A lack of deposition by the precursor alone, or a window's upper end, is therefore no sign that it's stable. In the other limit, if its carbon can also become graphite with no barrier, which may be too easy, the precursor alone first goes on depositing at 475 °C in rev-vdW-DF2. IrO2 or IrO3 leaves as fast as its vapour pressure in the model allows at 325 to 650 °C in rev-vdW-DF2; 500 to 650 °C in r²SCAN+rVV10; 325 to 650 °C in optB88-vdW. That rate is an upper bound, and the pressure can be several powers of ten off, so any etching, onset or end of growth there is unsure. Up to 400 °C the film is etched as IrO3 in only some functionals (400 °C in rev-vdW-DF2; 400 °C in optB88-vdW; 50 to 400 °C in RPBE), so that may be their error. At 50 °C that gas's vapour pressure is about 1e-21 Pa in rev-vdW-DF2, 1e-30 Pa in r²SCAN+rVV10, 1e-22 Pa in optB88-vdW and 1e2 Pa in RPBE.", "rev-vdW-DF2": 150.0, "optB88-vdW": 150.0, "RPBE": 0.0}, {"member": "Ir(EtCp)(CO)2", "note": "With shared crowding, 0 K. At 350 °C rev-vdW-DF2 favours solid C after Ir(EtCp)(CO)2, by 1.00 eV an atom; and IrO2 after O2, by 0.38 eV an atom. The model keeps such atoms on top, for another dose to remove, so a real film may be less pure, or that solid. At 600 °C in r²SCAN+rVV10 the deposit rises in step with the precursor's dose, though the precursor alone deposits almost nothing. That run has only the shared steps, and may crowd the precursor's own O, N or Si differently, so either result may be false. As the precursor lands, a ligand already lets go of much of its hold on the metal, so its binding includes that, and its first barriers aren't those of the whole molecule. Whether a search finds such a form is partly chance, and can make similar precursors' binding differ by over 2 eV. The precursor's carbon has no sink in the model's main runs, so any that stays shuts the face, and limits the growth by assumption. A lack of deposition by the precursor alone, or a window's upper end, is therefore no sign that it's stable. IrO2 or IrO3 leaves as fast as its vapour pressure in the model allows at 325 to 650 °C in rev-vdW-DF2; 500 to 650 °C in r²SCAN+rVV10; 350 to 650 °C in optB88-vdW. That rate is an upper bound, and the pressure can be several powers of ten off, so any etching, onset or end of growth there is unsure. At 300 °C in r²SCAN+rVV10 the cycles don't settle, but swing, and their mean is given. Such swings need the model's uniform layer, and may not be real. Up to 400 °C the film is etched as IrO3 in only some functionals (50 to 400 °C in RPBE), so that may be their error. At 50 °C that gas's vapour pressure is about 1e-21 Pa in rev-vdW-DF2, 1e-30 Pa in r²SCAN+rVV10, 1e-22 Pa in optB88-vdW and 1e2 Pa in RPBE.", "rev-vdW-DF2": 25.0, "r²SCAN+rVV10": 125.0, "optB88-vdW": 0.0, "RPBE": 0.0}, {"member": "Ir(EtCp)(chd)", "note": "With shared crowding, 0 K. The precursor's own deposition leaves 75 K of rev-vdW-DF2's window if its carbon can also become graphite with no barrier. At 325 °C rev-vdW-DF2 favours solid C after Ir(EtCp)(chd), by 0.67 eV an atom; and IrO2 after O2, by 0.40 eV an atom. The model keeps such atoms on top, for another dose to remove, so a real film may be less pure, or that solid. The precursor's carbon has no sink in the model's main runs, so any that stays shuts the face, and limits the growth by assumption. A lack of deposition by the precursor alone, or a window's upper end, is therefore no sign that it's stable. In the other limit, if its carbon can also become graphite with no barrier, which may be too easy, the precursor alone first goes on depositing at 350 °C in rev-vdW-DF2. IrO2 or IrO3 leaves as fast as its vapour pressure in the model allows at 325 to 650 °C in rev-vdW-DF2; 500 to 650 °C in r²SCAN+rVV10; 325 to 650 °C in optB88-vdW. That rate is an upper bound, and the pressure can be several powers of ten off, so any etching, onset or end of growth there is unsure. Up to 400 °C the film is etched as IrO3 in only some functionals (375 to 400 °C in rev-vdW-DF2; 400 °C in optB88-vdW; 50 to 400 °C in RPBE), so that may be their error. At 50 °C that gas's vapour pressure is about 1e-21 Pa in rev-vdW-DF2, 1e-30 Pa in r²SCAN+rVV10, 1e-22 Pa in optB88-vdW and 1e2 Pa in RPBE.", "r²SCAN+rVV10": 200.0, "RPBE": 0.0}, {"member": "Ir(EtCp)(cod)", "note": "With shared crowding, 0 K. The precursor's own deposition leaves 50 K of rev-vdW-DF2's window if its carbon can also become graphite with no barrier. At 325 °C rev-vdW-DF2 favours solid C after Ir(EtCp)(cod), by 0.68 eV an atom; and IrO2 after O2, by 0.39 eV an atom. The model keeps such atoms on top, for another dose to remove, so a real film may be less pure, or that solid. The precursor's carbon has no sink in the model's main runs, so any that stays shuts the face, and limits the growth by assumption. A lack of deposition by the precursor alone, or a window's upper end, is therefore no sign that it's stable. In the other limit, if its carbon can also become graphite with no barrier, which may be too easy, the precursor alone first goes on depositing at 350 °C in rev-vdW-DF2. IrO2 or IrO3 leaves as fast as its vapour pressure in the model allows at 325 to 650 °C in rev-vdW-DF2; 500 to 650 °C in r²SCAN+rVV10; 350 to 650 °C in optB88-vdW. That rate is an upper bound, and the pressure can be several powers of ten off, so any etching, onset or end of growth there is unsure. Such swings need the model's uniform layer, and may not be real. Up to 400 °C the film is etched as IrO3 in only some functionals (375 to 400 °C in rev-vdW-DF2; 400 °C in optB88-vdW; 50 to 400 °C in RPBE), so that may be their error. At 50 °C that gas's vapour pressure is about 1e-21 Pa in rev-vdW-DF2, 1e-30 Pa in r²SCAN+rVV10, 1e-22 Pa in optB88-vdW and 1e2 Pa in RPBE.", "RPBE": 0.0}, {"member": "Ir(Me-amd)(CO)2", "note": "With shared crowding, 0 K. The precursor's own deposition leaves 50 K of rev-vdW-DF2's window if its carbon can also become graphite with no barrier. The model keeps such atoms on top, for another dose to remove, so a real film may be less pure, or that solid. The precursor's carbon has no sink in the model's main runs, so any that stays shuts the face, and limits the growth by assumption. A lack of deposition by the precursor alone, or a window's upper end, is therefore no sign that it's stable. IrO2 or IrO3 leaves as fast as its vapour pressure in the model allows at 325 to 650 °C in rev-vdW-DF2; 500 to 650 °C in r²SCAN+rVV10; 325 to 650 °C in optB88-vdW. That rate is an upper bound, and the pressure can be several powers of ten off, so any etching, onset or end of growth there is unsure. At 125 °C in r²SCAN+rVV10 the cycles don't settle, but swing, and their mean is given. Such swings need the model's uniform layer, and may not be real. Up to 400 °C the film is etched as IrO3 in only some functionals (50 to 400 °C in RPBE), so that may be their error. At 50 °C that gas's vapour pressure is about 1e-21 Pa in rev-vdW-DF2, 1e-30 Pa in r²SCAN+rVV10, 1e-22 Pa in optB88-vdW and 1e2 Pa in RPBE.", "rev-vdW-DF2": 125.0, "RPBE": 0.0}, {"member": "Ir(MeCp)(chd)", "note": "With shared crowding, 50 K. The model keeps such atoms on top, for another dose to remove, so a real film may be less pure, or that solid. The precursor's carbon has no sink in the model's main runs, so any that stays shuts the face, and limits the growth by assumption. A lack of deposition by the precursor alone, or a window's upper end, is therefore no sign that it's stable. In the other limit, if its carbon can also become graphite with no barrier, which may be too easy, the precursor alone first goes on depositing at 425 °C in rev-vdW-DF2. IrO2 or IrO3 leaves as fast as its vapour pressure in the model allows at 325 to 650 °C in rev-vdW-DF2; 500 to 650 °C in r²SCAN+rVV10; 325 to 650 °C in optB88-vdW. That rate is an upper bound, and the pressure can be several powers of ten off, so any etching, onset or end of growth there is unsure. Up to 400 °C the film is etched as IrO3 in only some functionals (375 to 400 °C in rev-vdW-DF2; 50 to 400 °C in RPBE), so that may be their error. At 50 °C that gas's vapour pressure is about 1e-21 Pa in rev-vdW-DF2, 1e-30 Pa in r²SCAN+rVV10, 1e-22 Pa in optB88-vdW and 1e2 Pa in RPBE.", "r²SCAN+rVV10": 300.0, "optB88-vdW": 300.0, "RPBE": 0.0}, {"member": "Ir(MeCp)(cod)", "note": "With shared crowding, 0 K. At 325 °C rev-vdW-DF2 favours solid C after Ir(MeCp)(cod), by 0.84 eV an atom; and IrO2 after O2, by 0.40 eV an atom. The model keeps such atoms on top, for another dose to remove, so a real film may be less pure, or that solid. The precursor's carbon has no sink in the model's main runs, so any that stays shuts the face, and limits the growth by assumption. A lack of deposition by the precursor alone, or a window's upper end, is therefore no sign that it's stable. In the other limit, if its carbon can also become graphite with no barrier, which may be too easy, the precursor alone first goes on depositing at 400 °C in rev-vdW-DF2. IrO2 or IrO3 leaves as fast as its vapour pressure in the model allows at 325 to 650 °C in rev-vdW-DF2; 500 to 650 °C in r²SCAN+rVV10; 325 to 650 °C in optB88-vdW. That rate is an upper bound, and the pressure can be several powers of ten off, so any etching, onset or end of growth there is unsure. Up to 400 °C the film is etched as IrO3 in only some functionals (375 to 400 °C in rev-vdW-DF2; 400 °C in optB88-vdW; 50 to 400 °C in RPBE), so that may be their error. At 50 °C that gas's vapour pressure is about 1e-21 Pa in rev-vdW-DF2, 1e-30 Pa in r²SCAN+rVV10, 1e-22 Pa in optB88-vdW and 1e2 Pa in RPBE.", "r²SCAN+rVV10": 150.0, "optB88-vdW": 125.0, "RPBE": 0.0}, {"member": "Ir(acac)(CO)2", "note": "With shared crowding, 0 K. The precursor's own deposition leaves 75 K of rev-vdW-DF2's window if its carbon can also become graphite with no barrier. The model keeps such atoms on top, for another dose to remove, so a real film may be less pure, or that solid. The precursor's carbon has no sink in the model's main runs, so any that stays shuts the face, and limits the growth by assumption. A lack of deposition by the precursor alone, or a window's upper end, is therefore no sign that it's stable. IrO2 or IrO3 leaves as fast as its vapour pressure in the model allows at 325 to 650 °C in rev-vdW-DF2; 500 to 650 °C in r²SCAN+rVV10; 325 to 650 °C in optB88-vdW. That rate is an upper bound, and the pressure can be several powers of ten off, so any etching, onset or end of growth there is unsure. Up to 400 °C the film is etched as IrO3 in only some functionals (50 to 400 °C in RPBE), so that may be their error. At 50 °C that gas's vapour pressure is about 1e-21 Pa in rev-vdW-DF2, 1e-30 Pa in r²SCAN+rVV10, 1e-22 Pa in optB88-vdW and 1e2 Pa in RPBE.", "rev-vdW-DF2": 200.0, "RPBE": 0.0}, {"member": "Ir(acac)3", "note": "With shared crowding, 125 K. The model keeps such atoms on top, for another dose to remove, so a real film may be less pure, or that solid. The precursor's carbon has no sink in the model's main runs, so any that stays shuts the face, and limits the growth by assumption. A lack of deposition by the precursor alone, or a window's upper end, is therefore no sign that it's stable. IrO2 or IrO3 leaves as fast as its vapour pressure in the model allows at 325 to 650 °C in rev-vdW-DF2; 500 to 650 °C in r²SCAN+rVV10; 325 to 650 °C in optB88-vdW. That rate is an upper bound, and the pressure can be several powers of ten off, so any etching, onset or end of growth there is unsure. Up to 400 °C the film is etched as IrO3 in only some functionals (375 to 400 °C in rev-vdW-DF2; 400 °C in optB88-vdW; 50 to 400 °C in RPBE), so that may be their error. At 50 °C that gas's vapour pressure is about 1e-21 Pa in rev-vdW-DF2, 1e-30 Pa in r²SCAN+rVV10, 1e-22 Pa in optB88-vdW and 1e2 Pa in RPBE.", "rev-vdW-DF2": 200.0, "r²SCAN+rVV10": 300.0, "optB88-vdW": 200.0, "RPBE": 0.0}, {"member": "Ir(cod)Cp", "note": "With shared crowding, 0 K. At 325 °C rev-vdW-DF2 favours solid C after Ir(cod)Cp, by 0.87 eV an atom; and IrO2 after O2, by 0.39 eV an atom. The model keeps such atoms on top, for another dose to remove, so a real film may be less pure, or that solid. The precursor's carbon has no sink in the model's main runs, so any that stays shuts the face, and limits the growth by assumption. A lack of deposition by the precursor alone, or a window's upper end, is therefore no sign that it's stable. In the other limit, if its carbon can also become graphite with no barrier, which may be too easy, the precursor alone first goes on depositing at 450 °C in rev-vdW-DF2. IrO2 or IrO3 leaves as fast as its vapour pressure in the model allows at 325 to 650 °C in rev-vdW-DF2; 500 to 650 °C in r²SCAN+rVV10; 325 to 650 °C in optB88-vdW. That rate is an upper bound, and the pressure can be several powers of ten off, so any etching, onset or end of growth there is unsure. Up to 400 °C the film is etched as IrO3 in only some functionals (375 to 400 °C in rev-vdW-DF2; 400 °C in optB88-vdW; 50 to 400 °C in RPBE), so that may be their error. At 50 °C that gas's vapour pressure is about 1e-21 Pa in rev-vdW-DF2, 1e-30 Pa in r²SCAN+rVV10, 1e-22 Pa in optB88-vdW and 1e2 Pa in RPBE.", "r²SCAN+rVV10": 125.0, "optB88-vdW": 125.0, "RPBE": 0.0}, {"member": "Ir(hfac)(CO)2", "note": "With shared crowding, 200 K. The model keeps such atoms on top, for another dose to remove, so a real film may be less pure, or that solid. The precursor's carbon has no sink in the model's main runs, so any that stays shuts the face, and limits the growth by assumption. A lack of deposition by the precursor alone, or a window's upper end, is therefore no sign that it's stable. In the other limit, if its carbon can also become graphite with no barrier, which may be too easy, the precursor alone still stops up to 650 °C in rev-vdW-DF2. Other residues, or fragments that don't reach bare C, can still shut the face, so that is no sign of stability either. IrO2 or IrO3 leaves as fast as its vapour pressure in the model allows at 325 to 650 °C in rev-vdW-DF2; 500 to 650 °C in r²SCAN+rVV10; 325 to 650 °C in optB88-vdW. That rate is an upper bound, and the pressure can be several powers of ten off, so any etching, onset or end of growth there is unsure. Up to 400 °C the film is etched as IrO3 in only some functionals (400 °C in rev-vdW-DF2; 50 to 400 °C in RPBE), so that may be their error. At 50 °C that gas's vapour pressure is about 1e-21 Pa in rev-vdW-DF2, 1e-30 Pa in r²SCAN+rVV10, 1e-22 Pa in optB88-vdW and 1e2 Pa in RPBE.", "RPBE": 0.0}, {"member": "IrCl(CO)3", "note": "With shared crowding, 125 K. The model keeps such atoms on top, for another dose to remove, so a real film may be less pure, or that solid. The precursor's carbon has no sink in the model's main runs, so any that stays shuts the face, and limits the growth by assumption. A lack of deposition by the precursor alone, or a window's upper end, is therefore no sign that it's stable. In the other limit, if its carbon can also become graphite with no barrier, which may be too easy, the precursor alone first goes on depositing at 200 °C in rev-vdW-DF2. IrCl3 (which is assumed to be as volatile as IrI3) or IrO2 or IrO3 leaves as fast as its vapour pressure in the model allows at 325 to 650 °C in rev-vdW-DF2; 500 to 650 °C in r²SCAN+rVV10; 325 to 650 °C in optB88-vdW. That rate is an upper bound, and the pressure can be several powers of ten off, so any etching, onset or end of growth there is unsure.", "rev-vdW-DF2": 150.0, "RPBE": 0.0}, {"member": "IrCl3", "note": "At 125 °C rev-vdW-DF2 favours solid IrO2 after O2, by 0.38 eV an atom. The model keeps such atoms on top, for another dose to remove, so a real film may be less pure, or that solid. IrO2 or IrO3 leaves as fast as its vapour pressure in the model allows at 325 to 650 °C in rev-vdW-DF2; 500 to 650 °C in r²SCAN+rVV10; 325 to 650 °C in optB88-vdW. That rate is an upper bound, and the pressure can be several powers of ten off, so any etching, onset or end of growth there is unsure. In rev-vdW-DF2, if it is as volatile as IrI3, IrCl3's dose is over 10,000 times its vapour pressure at 50 to 600 °C, so it would probably just condense there. The model doesn't let it, so any growth there may be false.", "rev-vdW-DF2": 50.0, "r²SCAN+rVV10": 200.0, "optB88-vdW": 0.0, "RPBE": 0.0}, {"member": "IrCp(CO)2", "note": "With shared crowding, 0 K. The model keeps such atoms on top, for another dose to remove, so a real film may be less pure, or that solid. As the precursor lands, a ligand already lets go of much of its hold on the metal, so its binding includes that, and its first barriers aren't those of the whole molecule. Whether a search finds such a form is partly chance, and can make similar precursors' binding differ by over 2 eV. The precursor's carbon has no sink in the model's main runs, so any that stays shuts the face, and limits the growth by assumption. A lack of deposition by the precursor alone, or a window's upper end, is therefore no sign that it's stable. In the other limit, if its carbon can also become graphite with no barrier, which may be too easy, the precursor alone first goes on depositing at 450 °C in rev-vdW-DF2. IrO2 or IrO3 leaves as fast as its vapour pressure in the model allows at 325 to 650 °C in rev-vdW-DF2; 500 to 650 °C in r²SCAN+rVV10; 325 to 650 °C in optB88-vdW. That rate is an upper bound, and the pressure can be several powers of ten off, so any etching, onset or end of growth there is unsure. Up to 400 °C the film is etched as IrO3 in only some functionals (400 °C in rev-vdW-DF2; 50 to 400 °C in RPBE), so that may be their error. At 50 °C that gas's vapour pressure is about 1e-21 Pa in rev-vdW-DF2, 1e-30 Pa in r²SCAN+rVV10, 1e-22 Pa in optB88-vdW and 1e2 Pa in RPBE.", "RPBE": 0.0}, {"member": "IrH(CO)4", "note": "At 75 °C rev-vdW-DF2 favours solid IrO2 after O2, by 0.43 eV an atom. The model keeps such atoms on top, for another dose to remove, so a real film may be less pure, or that solid. The precursor's carbon has no sink in the model's main runs, so any that stays shuts the face, and limits the growth by assumption. A lack of deposition by the precursor alone, or a window's upper end, is therefore no sign that it's stable. In the other limit, if its carbon can also become graphite with no barrier, which may be too easy, the precursor alone first goes on depositing at 75 °C in rev-vdW-DF2. IrO2 or IrO3 leaves as fast as its vapour pressure in the model allows at 325 to 650 °C in rev-vdW-DF2; 500 to 650 °C in r²SCAN+rVV10; 325 to 650 °C in optB88-vdW. That rate is an upper bound, and the pressure can be several powers of ten off, so any etching, onset or end of growth there is unsure. At 50 °C that gas's vapour pressure is about 1e-21 Pa in rev-vdW-DF2, 1e-30 Pa in r²SCAN+rVV10, 1e-22 Pa in optB88-vdW and 1e2 Pa in RPBE.", "rev-vdW-DF2": 50.0, "r²SCAN+rVV10": 50.0, "optB88-vdW": 25.0, "RPBE": 0.0}, {"member": "IrH(PF3)4", "note": "With shared crowding, 50 K. At 125 °C rev-vdW-DF2 favours solid IrO2 after O2, by 0.45 eV an atom. The model keeps such atoms on top, for another dose to remove, so a real film may be less pure, or that solid. IrO2 or IrO3 leaves as fast as its vapour pressure in the model allows at 325 to 650 °C in rev-vdW-DF2; 500 to 650 °C in r²SCAN+rVV10; 325 to 650 °C in optB88-vdW. That rate is an upper bound, and the pressure can be several powers of ten off, so any etching, onset or end of growth there is unsure. Only thresholds tell the two apart, so it may still rise in step with the dose. Up to 400 °C the film is etched as IrO3 in only some functionals (350 to 400 °C in rev-vdW-DF2; 375 to 400 °C in optB88-vdW; 50 to 400 °C in RPBE), so that may be their error. At 50 °C that gas's vapour pressure is about 1e-21 Pa in rev-vdW-DF2, 1e-30 Pa in r²SCAN+rVV10, 1e-22 Pa in optB88-vdW and 1e2 Pa in RPBE.", "rev-vdW-DF2": 150.0, "RPBE": 0.0}]}]}